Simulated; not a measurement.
{"series": "Thermal ALD on Ru(0001) with O2 and then H2", "what_changes": "the metal's precursor", "about": "These values are gathered from the members' own records, and the series may have further members that aren't given here. A pair of members is compared in the methods that have both. The methods disagree on it if two put it in opposite orders, each by more than any stated margin, and it's otherwise too close to tell if one is within that margin. Signs are counted likewise. A percentage is null where the mean size is within the margin. Agreement between methods doesn't show that they're right.", "quantities": [{"quantity": "the lowest temperature at which the film grows, limited or not, in K", "methods_and_checks": ["Our own mean-field simulations of thermal ALD on one face of the film, every 25 °C from 50 to 650 °C, with rate constants from plane-wave DFT: rev-vdW-DF2's structures and vibrations, and each functional's single points. Doses are 10 Pa of the precursor for 2 s and 100 Pa of each co-reactant for 10 s. optB88-vdW is close kin to rev-vdW-DF2, and RPBE has no dispersion, which can give a molecule a false barrier to landing. The model has only the film's own surface and buries free carbon only where a quantity says so, so it can miss the decomposition that ends a real window. It assumes that by-products never return, so that an uphill cycle can run, that a dose of Si or B limits itself, and that just one layer of a compound film can react in a cycle, and mixes freely. It also assumes that H and a co-reactant's own species don't crowd the precursor's, though in DFT's layers they do. Many windows rest on that, so a note gives rev-vdW-DF2's value with shared crowding where it differs. Each cycle has its own list of steps, whose choice can change a carbon-bearing precursor's growth hundreds of times, and decide whether there is any. A full layer can jam, since a step's products need their whole size in it, which can give a false lack of growth. Growth counts as the film's where it's near its composition, the precursor doesn't go on depositing with its residues, and no one foreign solid stays favoured, with over one atom a nm² of its foreign elements on the face, through all the doses (in unlimited growth, the precursor's) of the last cycle, or of most of the last ones where they swing. One usually is after some dose, so a real film may be impure. Growth doesn't count as self-limited where a longer dose of the precursor, or of a co-reactant with Al or Zn, was found to raise the deposit steeply, to several layers. All four functionals put every checked deposition from a halide, a carbonyl or RuO4 too far uphill, by about half of its enthalpy's mean size, so a lack of growth, or etching, may be false even where they agree. This model missed our pass mark against published processes (70% of each outcome right, and temperatures within 50 K, better than guessing their median and 75% in order). So did an earlier version, whose cases guided its changes. It ran at its own doses, on flat faces, and is fitted to no case, but wasn't built blind to any. Growth counted, self-limited or not, at any temperature that the paper tried, unless one foreign solid stayed favoured. The figures are rev-vdW-DF2's. Its new cases are too few for a pass. Of 6 processes that grew the metal, it grew it in 3, but all of those are just old cases with one more dose. In 6 that grew an oxide or a nitride, it grew no metal, but nothing else either. For 7 precursors, its temperatures of decomposition were a mean 219 K from the published ones (42% of the absolute temperature; +162 K with its sign), or 120 K (23%; +40 K) if their carbon can become graphite, against 85 K for guessing their median. Many of the published ones are only upper bounds, and one is disputed. On the old cases, which are no test of the changes, it grew the metal in 19 of the 24 that did (RPBE in 4, and rev-vdW-DF2 in 2 if every adsorbate crowds every other), and wrongly in 3 of the 11 that didn't. It was off by 78 K (16%; +58 K) in 18 lowest reported temperatures of growth, against 47 K for guessing, and by 267 K (50%; +255 K) in 8 of decomposition, or 126 K (24%; +37 K) with graphite, against 86 K. Temperatures outside 50 to 650 °C count as those ends, and without graphite 9 of the 15 precursors didn't decompose below 650 °C. Most of the processes that grew the metal burn the ligands of Ru, Rh or Ir, and none confirms the model's growth from a chloride, or of a silicide or an aluminide. The model also missed our pass mark on published processes for Co, Cu, Ni, Pt, W and four nitrides, with no silicide or aluminide among them. They were listed beforehand, but the model was then changed after runs on closely related cycles, and a few weren't calculated. In rev-vdW-DF2 it grew the metal in 13 of 15 that did (7 if every adsorbate crowds every other, and 4 in RPBE), though two of those were only a Cu precursor's own decomposition. The count stayed at 13 until more of nitrogen's steps were added, which made it 14, but that came after these results had been seen, so the gain is no test. It grew the metal in just 2 of 12 more that had been set aside as poorer tests. It grew a conducting nitride in 2 of 10 that did, and only from 450 °C. Of 28 that gave an oxide, another nitride or nothing, it wrongly grew the conductor in 11 (4 with that crowding), and nothing in 14. With O₂ or O₃ as the only co-reactant, all 12 processes of Co, Cu, Ni and W really gave oxides, but it gave the metal in 7. It was off by a mean 122 K (23% of the absolute temperature; +89 K with its sign) in 11 lowest reported temperatures of growth, most of all on the nitrides, against 79 K for guessing their median. In 11 temperatures of decomposition, many only bounds and none on Cu or Ni, it was off by 264 K (51%; +264 K), or 135 K (26%; +84 K) with graphite, against 66 K. Those figures count as 650 °C the 2 that didn't grow below that, and the 7 that didn't decompose (1 with graphite)."], "members": [{"member": "Ru(C2H5)Cp(CO)2", "note": "With shared crowding, 823 K. At 325 °C rev-vdW-DF2 favours solid C after Ru(C2H5)Cp(CO)2, by 0.82 eV an atom; and RuO2 after O2, by 0.66 eV an atom. The model keeps such atoms on top, for another dose to remove, so a real film may be less pure, or that solid. The precursor's carbon has no sink in the model's main runs, so any that stays shuts the face, and limits the growth by assumption. A lack of deposition by the precursor alone, or a window's upper end, is therefore no sign that it's stable. In the other limit, if its carbon can also become graphite with no barrier, which may be too easy, the precursor alone first goes on depositing at 375 °C in rev-vdW-DF2. Only bare C atoms and chains become graphite, so any other fragments can jam the face, and delay that by over 100 K. RuO2 leaves as fast as its vapour pressure in the model allows at 500 °C in RPBE. That rate is an upper bound, and the pressure can be several powers of ten off, so any etching, onset or end of growth there is unsure. Up to 400 °C the film is etched as RuO4 in only some functionals (375 to 400 °C in RPBE), so that may be their error.", "rev-vdW-DF2": 498.0, "r²SCAN+rVV10": 498.0, "optB88-vdW": 523.0}, {"member": "Ru(C6H6)(chd)", "note": "None up to 923 K in RPBE. With shared crowding, 748 K. The cycles already deposit from 473 K in r²SCAN+rVV10 (solid C), and only the favouring of that solid keeps this from counting. How much of it would form wasn't calculated. At 300 °C rev-vdW-DF2 favours solid C after Ru(C6H6)(chd), by 0.56 eV an atom; and RuO2 after O2, by 0.68 eV an atom. The model keeps such atoms on top, for another dose to remove, so a real film may be less pure, or that solid. Its outcome depends on steps whose tops weren't found. The precursor's carbon has no sink in the model's main runs, so any that stays shuts the face, and limits the growth by assumption. A lack of deposition by the precursor alone, or a window's upper end, is therefore no sign that it's stable. In the other limit, if its carbon can also become graphite with no barrier, which may be too easy, the precursor alone first goes on depositing at 50 °C in rev-vdW-DF2. Only bare C atoms and chains become graphite, so any other fragments can jam the face, and delay that by over 100 K. RuO2 leaves as fast as its vapour pressure in the model allows at 500 °C in RPBE. That rate is an upper bound, and the pressure can be several powers of ten off, so any etching, onset or end of growth there is unsure. Growth counts as self-limited at 275 to 650 °C in r²SCAN+rVV10, though it's unlimited at a lower temperature. Only thresholds tell the two apart, so it may still rise in step with the dose. Up to 400 °C the film is etched as RuO4 in only some functionals (350 to 400 °C in RPBE), so that may be their error.", "r²SCAN+rVV10": 548.0}, {"member": "Ru(C6H6)(tmm)", "note": "None up to 923 K in RPBE. With shared crowding, 773 K. At 300 °C rev-vdW-DF2 favours solid C after Ru(C6H6)(tmm), by 0.70 eV an atom; and RuO2 after O2, by 0.68 eV an atom. The model keeps such atoms on top, for another dose to remove, so a real film may be less pure, or that solid. The precursor's carbon has no sink in the model's main runs, so any that stays shuts the face, and limits the growth by assumption. A lack of deposition by the precursor alone, or a window's upper end, is therefore no sign that it's stable. In the other limit, if its carbon can also become graphite with no barrier, which may be too easy, the precursor alone first goes on depositing at 275 °C in rev-vdW-DF2. Only bare C atoms and chains become graphite, so any other fragments can jam the face, and delay that by over 100 K. RuO2 leaves as fast as its vapour pressure in the model allows at 500 °C in RPBE. That rate is an upper bound, and the pressure can be several powers of ten off, so any etching, onset or end of growth there is unsure. Up to 400 °C the film is etched as RuO4 in only some functionals (350 to 400 °C in RPBE), so that may be their error.", "r²SCAN+rVV10": 473.0}, {"member": "Ru(CH2CHCH2)2(cod)", "note": "None up to 923 K in RPBE. With shared crowding, 923 K. At 300 °C rev-vdW-DF2 favours solid C after Ru(CH2CHCH2)2(cod), by 0.76 eV an atom; and RuO2 after O2, by 0.68 eV an atom. The model keeps such atoms on top, for another dose to remove, so a real film may be less pure, or that solid. The precursor's carbon has no sink in the model's main runs, so any that stays shuts the face, and limits the growth by assumption. A lack of deposition by the precursor alone, or a window's upper end, is therefore no sign that it's stable. In the other limit, if its carbon can also become graphite with no barrier, which may be too easy, the precursor alone first goes on depositing at 350 °C in rev-vdW-DF2. Only bare C atoms and chains become graphite, so any other fragments can jam the face, and delay that by over 100 K. RuO2 leaves as fast as its vapour pressure in the model allows at 500 °C in RPBE. That rate is an upper bound, and the pressure can be several powers of ten off, so any etching, onset or end of growth there is unsure. At 300 °C in optB88-vdW the cycles don't settle, but swing, and their mean is given. Such swings need the model's uniform layer, and may not be real. Up to 400 °C the film is etched as RuO4 in only some functionals (350 to 400 °C in RPBE), so that may be their error.", "rev-vdW-DF2": 473.0, "r²SCAN+rVV10": 473.0, "optB88-vdW": 473.0}, {"member": "Ru(CH2CHCHCH2)(CO)3", "note": "With shared crowding, 698 K. How much of it would form wasn't calculated. At 250 °C rev-vdW-DF2 favours solid C after Ru(CH2CHCHCH2)(CO)3, by 0.99 eV an atom; and RuO2 after O2, by 0.72 eV an atom. The model keeps such atoms on top, for another dose to remove, so a real film may be less pure, or that solid. As the precursor lands, a ligand already lets go of much of its hold on the metal, so its binding includes that, and its first barriers aren't those of the whole molecule. Whether a search finds such a form is partly chance, and can make similar precursors' binding differ by over 2 eV. The precursor's carbon has no sink in the model's main runs, so any that stays shuts the face, and limits the growth by assumption. A lack of deposition by the precursor alone, or a window's upper end, is therefore no sign that it's stable. In the other limit, if its carbon can also become graphite with no barrier, which may be too easy, the precursor alone first goes on depositing at 250 °C in rev-vdW-DF2. Only bare C atoms and chains become graphite, so any other fragments can jam the face, and delay that by over 100 K. RuO2 leaves as fast as its vapour pressure in the model allows at 500 °C in RPBE. That rate is an upper bound, and the pressure can be several powers of ten off, so any etching, onset or end of growth there is unsure.", "r²SCAN+rVV10": 423.0, "optB88-vdW": 498.0, "RPBE": 473.0}, {"member": "Ru(CH2CHCHCH2)(PhEt)", "note": "With shared crowding, 898 K. At 300 °C rev-vdW-DF2 favours solid C after Ru(CH2CHCHCH2)(PhEt), by 1.11 eV an atom; and RuO2 after O2, by 0.68 eV an atom. The model keeps such atoms on top, for another dose to remove, so a real film may be less pure, or that solid. As the precursor lands, a ligand already lets go of much of its hold on the metal, so its binding includes that, and its first barriers aren't those of the whole molecule. Whether a search finds such a form is partly chance, and can make similar precursors' binding differ by over 2 eV. The precursor's carbon has no sink in the model's main runs, so any that stays shuts the face, and limits the growth by assumption. A lack of deposition by the precursor alone, or a window's upper end, is therefore no sign that it's stable. Only bare C atoms and chains become graphite, so any other fragments can jam the face, and delay that by over 100 K. RuO2 leaves as fast as its vapour pressure in the model allows at 500 °C in RPBE. That rate is an upper bound, and the pressure can be several powers of ten off, so any etching, onset or end of growth there is unsure. Up to 400 °C the film is etched as RuO4 in only some functionals (375 to 400 °C in RPBE), so that may be their error.", "r²SCAN+rVV10": 473.0, "RPBE": 473.0}, {"member": "Ru(CH3)Cp(CO)2", "note": "With shared crowding, 823 K. At 325 °C rev-vdW-DF2 favours solid C after Ru(CH3)Cp(CO)2, by 0.86 eV an atom; and RuO2 after O2, by 0.66 eV an atom. The model keeps such atoms on top, for another dose to remove, so a real film may be less pure, or that solid. The precursor's carbon has no sink in the model's main runs, so any that stays shuts the face, and limits the growth by assumption. A lack of deposition by the precursor alone, or a window's upper end, is therefore no sign that it's stable. In the other limit, if its carbon can also become graphite with no barrier, which may be too easy, the precursor alone first goes on depositing at 400 °C in rev-vdW-DF2. Only bare C atoms and chains become graphite, so any other fragments can jam the face, and delay that by over 100 K. RuO2 leaves as fast as its vapour pressure in the model allows at 500 °C in RPBE. That rate is an upper bound, and the pressure can be several powers of ten off, so any etching, onset or end of growth there is unsure. Up to 400 °C the film is etched as RuO4 in only some functionals (375 to 400 °C in RPBE), so that may be their error.", "rev-vdW-DF2": 498.0, "r²SCAN+rVV10": 498.0, "optB88-vdW": 523.0, "RPBE": 473.0}, {"member": "Ru(CO)5", "note": "Perhaps lower in rev-vdW-DF2, optB88-vdW and RPBE. With shared crowding, 648 K. How much of it would form wasn't calculated. At 75 °C rev-vdW-DF2 favours solid RuO2 after O2, by 0.86 eV an atom; and RuO2 after H2, by 0.69 eV an atom. The model keeps such atoms on top, for another dose to remove, so a real film may be less pure, or that solid. The precursor's carbon has no sink in the model's main runs, so any that stays shuts the face, and limits the growth by assumption. A lack of deposition by the precursor alone, or a window's upper end, is therefore no sign that it's stable. In the other limit, if its carbon can also become graphite with no barrier, which may be too easy, the precursor alone first goes on depositing at 75 °C in rev-vdW-DF2. Only bare C atoms and chains become graphite, so any other fragments can jam the face, and delay that by over 100 K. RuO2 leaves as fast as its vapour pressure in the model allows at 500 °C in RPBE. That rate is an upper bound, and the pressure can be several powers of ten off, so any etching, onset or end of growth there is unsure."}, {"member": "Ru(EtCp)(dmpd)", "note": "None up to 923 K in RPBE. With shared crowding, none. At 300 °C rev-vdW-DF2 favours solid C after Ru(EtCp)(dmpd), by 0.68 eV an atom; and RuO2 after O2, by 0.68 eV an atom. The model keeps such atoms on top, for another dose to remove, so a real film may be less pure, or that solid. The precursor's carbon has no sink in the model's main runs, so any that stays shuts the face, and limits the growth by assumption. A lack of deposition by the precursor alone, or a window's upper end, is therefore no sign that it's stable. In the other limit, if its carbon can also become graphite with no barrier, which may be too easy, the precursor alone first goes on depositing at 250 °C in rev-vdW-DF2. Only bare C atoms and chains become graphite, so any other fragments can jam the face, and delay that by over 100 K. RuO2 leaves as fast as its vapour pressure in the model allows at 500 °C in RPBE. That rate is an upper bound, and the pressure can be several powers of ten off, so any etching, onset or end of growth there is unsure. Up to 400 °C the film is etched as RuO4 in only some functionals (350 to 400 °C in RPBE), so that may be their error.", "rev-vdW-DF2": 473.0, "r²SCAN+rVV10": 498.0, "optB88-vdW": 498.0}, {"member": "Ru(EtCp)2", "note": "None up to 923 K in RPBE. With shared crowding, 798 K. At 300 °C rev-vdW-DF2 favours solid C after Ru(EtCp)2, by 0.58 eV an atom; and RuO2 after O2, by 0.68 eV an atom. The model keeps such atoms on top, for another dose to remove, so a real film may be less pure, or that solid. The precursor's carbon has no sink in the model's main runs, so any that stays shuts the face, and limits the growth by assumption. A lack of deposition by the precursor alone, or a window's upper end, is therefore no sign that it's stable. In the other limit, if its carbon can also become graphite with no barrier, which may be too easy, the precursor alone first goes on depositing at 250 °C in rev-vdW-DF2. Only bare C atoms and chains become graphite, so any other fragments can jam the face, and delay that by over 100 K. RuO2 leaves as fast as its vapour pressure in the model allows at 500 °C in RPBE. That rate is an upper bound, and the pressure can be several powers of ten off, so any etching, onset or end of growth there is unsure. Up to 400 °C the film is etched as RuO4 in only some functionals (350 to 400 °C in RPBE), so that may be their error.", "r²SCAN+rVV10": 473.0}, {"member": "Ru(Me-amd)2(CO)2", "note": "None up to 923 K in RPBE. With shared crowding, 573 K. The cycles already deposit from 423 K in optB88-vdW (solid C), and only the favouring of that solid keeps this from counting. How much of it would form wasn't calculated. At 300 °C rev-vdW-DF2 favours solid C after Ru(Me-amd)2(CO)2, by 1.02 eV an atom; and RuO2 after O2, by 0.68 eV an atom. The model keeps such atoms on top, for another dose to remove, so a real film may be less pure, or that solid. As the precursor lands, a ligand already lets go of much of its hold on the metal, so its binding includes that, and its first barriers aren't those of the whole molecule. Whether a search finds such a form is partly chance, and can make similar precursors' binding differ by over 2 eV. The precursor's carbon has no sink in the model's main runs, so any that stays shuts the face, and limits the growth by assumption. A lack of deposition by the precursor alone, or a window's upper end, is therefore no sign that it's stable. Only bare C atoms and chains become graphite, so any other fragments can jam the face, and delay that by over 100 K. RuO2 leaves as fast as its vapour pressure in the model allows at 500 °C in RPBE. That rate is an upper bound, and the pressure can be several powers of ten off, so any etching, onset or end of growth there is unsure. At 225 °C in r²SCAN+rVV10 the cycles don't settle, but swing, and their mean is given. Such swings need the model's uniform layer, and may not be real. Up to 400 °C the film is etched as RuO4 in only some functionals (350 to 400 °C in RPBE), so that may be their error.", "r²SCAN+rVV10": 498.0}, {"member": "Ru(MeCp)2", "note": "None up to 923 K in RPBE. With shared crowding, 798 K. At 300 °C rev-vdW-DF2 favours solid C after Ru(MeCp)2, by 0.68 eV an atom; and RuO2 after O2, by 0.68 eV an atom. The model keeps such atoms on top, for another dose to remove, so a real film may be less pure, or that solid. The precursor's carbon has no sink in the model's main runs, so any that stays shuts the face, and limits the growth by assumption. A lack of deposition by the precursor alone, or a window's upper end, is therefore no sign that it's stable. In the other limit, if its carbon can also become graphite with no barrier, which may be too easy, the precursor alone first goes on depositing at 375 °C in rev-vdW-DF2. Only bare C atoms and chains become graphite, so any other fragments can jam the face, and delay that by over 100 K. RuO2 leaves as fast as its vapour pressure in the model allows at 500 °C in RPBE. That rate is an upper bound, and the pressure can be several powers of ten off, so any etching, onset or end of growth there is unsure. Up to 400 °C the film is etched as RuO4 in only some functionals (350 to 400 °C in RPBE), so that may be their error.", "rev-vdW-DF2": 473.0, "r²SCAN+rVV10": 498.0, "optB88-vdW": 473.0}, {"member": "Ru(PF3)5", "note": "None up to 923 K in rev-vdW-DF2 and RPBE. RuO2 leaves as fast as its vapour pressure in the model allows at 500 °C in RPBE. That rate is an upper bound, and the pressure can be several powers of ten off, so any etching, onset or end of growth there is unsure. Up to 400 °C the film is etched as RuO4 in only some functionals (350 to 400 °C in RPBE), so that may be their error.", "r²SCAN+rVV10": 823.0, "optB88-vdW": 773.0}, {"member": "Ru(PhEt)(chd)", "note": "None up to 923 K in RPBE. With shared crowding, 773 K. How much of it would form wasn't calculated. At 300 °C rev-vdW-DF2 favours solid C after Ru(PhEt)(chd), by 1.25 eV an atom; and RuO2 after O2, by 0.68 eV an atom. The model keeps such atoms on top, for another dose to remove, so a real film may be less pure, or that solid. The precursor's carbon has no sink in the model's main runs, so any that stays shuts the face, and limits the growth by assumption. A lack of deposition by the precursor alone, or a window's upper end, is therefore no sign that it's stable. In the other limit, if its carbon can also become graphite with no barrier, which may be too easy, the precursor alone first goes on depositing at 225 °C in rev-vdW-DF2. Only bare C atoms and chains become graphite, so any other fragments can jam the face, and delay that by over 100 K. RuO2 leaves as fast as its vapour pressure in the model allows at 500 °C in RPBE. That rate is an upper bound, and the pressure can be several powers of ten off, so any etching, onset or end of growth there is unsure. Up to 400 °C the film is etched as RuO4 in only some functionals (350 to 400 °C in RPBE), so that may be their error.", "r²SCAN+rVV10": 473.0}, {"member": "Ru(acac)2(CO)2", "note": "None up to 923 K in RPBE. With shared crowding, 598 K. The cycles already deposit from 398 K in r²SCAN+rVV10 (solid RuO2), and only the favouring of that solid keeps this from counting. How much of it would form wasn't calculated. At 250 °C rev-vdW-DF2 favours solid C after Ru(acac)2(CO)2, by 0.87 eV an atom; and RuO2 after O2, by 0.72 eV an atom. The model keeps such atoms on top, for another dose to remove, so a real film may be less pure, or that solid. The precursor's carbon has no sink in the model's main runs, so any that stays shuts the face, and limits the growth by assumption. A lack of deposition by the precursor alone, or a window's upper end, is therefore no sign that it's stable. Only bare C atoms and chains become graphite, so any other fragments can jam the face, and delay that by over 100 K. RuO2 leaves as fast as its vapour pressure in the model allows at 500 °C in RPBE. That rate is an upper bound, and the pressure can be several powers of ten off, so any etching, onset or end of growth there is unsure. Up to 400 °C the film is etched as RuO4 in only some functionals (350 to 400 °C in RPBE), so that may be their error.", "r²SCAN+rVV10": 423.0, "optB88-vdW": 423.0}, {"member": "Ru(acac)3", "note": "None up to 923 K in RPBE. With shared crowding, 573 K. The cycles already deposit from 423 K in optB88-vdW (solid RuO2), and only the favouring of that solid keeps this from counting. How much of it would form wasn't calculated. At 275 °C rev-vdW-DF2 favours solid C after Ru(acac)3, by 0.83 eV an atom; and RuO2 after O2, by 0.70 eV an atom. The model keeps such atoms on top, for another dose to remove, so a real film may be less pure, or that solid. The precursor's carbon has no sink in the model's main runs, so any that stays shuts the face, and limits the growth by assumption. A lack of deposition by the precursor alone, or a window's upper end, is therefore no sign that it's stable. Only bare C atoms and chains become graphite, so any other fragments can jam the face, and delay that by over 100 K. RuO2 leaves as fast as its vapour pressure in the model allows at 500 °C in RPBE. That rate is an upper bound, and the pressure can be several powers of ten off, so any etching, onset or end of growth there is unsure. Up to 400 °C the film is etched as RuO4 in only some functionals (350 to 400 °C in RPBE), so that may be their error.", "rev-vdW-DF2": 423.0}, {"member": "Ru(chd)(CO)3", "note": "With shared crowding, none. How much of it would form wasn't calculated. At 100 °C rev-vdW-DF2 favours solid C after Ru(chd)(CO)3, by 0.05 eV an atom; and RuO2 after O2, by 0.84 eV an atom; and RuO2 after H2, by 0.41 eV an atom. The model keeps such atoms on top, for another dose to remove, so a real film may be less pure, or that solid. The precursor's carbon has no sink in the model's main runs, so any that stays shuts the face, and limits the growth by assumption. A lack of deposition by the precursor alone, or a window's upper end, is therefore no sign that it's stable. In the other limit, if its carbon can also become graphite with no barrier, which may be too easy, the precursor alone first goes on depositing at 100 °C in rev-vdW-DF2. Only bare C atoms and chains become graphite, so any other fragments can jam the face, and delay that by over 100 K. RuO2 leaves as fast as its vapour pressure in the model allows at 500 °C in RPBE. That rate is an upper bound, and the pressure can be several powers of ten off, so any etching, onset or end of growth there is unsure.", "rev-vdW-DF2": 348.0, "r²SCAN+rVV10": 398.0, "optB88-vdW": 348.0}, {"member": "Ru(cod)(CO)3", "note": "With shared crowding, 848 K. The cycles already deposit from 623 K in optB88-vdW (solid C), and only the favouring of that solid keeps this from counting. How much of it would form wasn't calculated. At 350 °C rev-vdW-DF2 favours solid C after Ru(cod)(CO)3, by 0.88 eV an atom; and RuO2 after O2, by 0.64 eV an atom. The model keeps such atoms on top, for another dose to remove, so a real film may be less pure, or that solid. The precursor's carbon has no sink in the model's main runs, so any that stays shuts the face, and limits the growth by assumption. A lack of deposition by the precursor alone, or a window's upper end, is therefore no sign that it's stable. In the other limit, if its carbon can also become graphite with no barrier, which may be too easy, the precursor alone first goes on depositing at 325 °C in rev-vdW-DF2. Only bare C atoms and chains become graphite, so any other fragments can jam the face, and delay that by over 100 K. RuO2 leaves as fast as its vapour pressure in the model allows at 500 °C in RPBE. That rate is an upper bound, and the pressure can be several powers of ten off, so any etching, onset or end of growth there is unsure. At 300 °C in rev-vdW-DF2; 325 to 375 °C in optB88-vdW; 350 to 400 °C in RPBE the cycles don't settle, but swing, and their mean is given. Such swings need the model's uniform layer, and may not be real. Up to 400 °C the film is etched as RuO4 in only some functionals (375 °C in RPBE), so that may be their error.", "rev-vdW-DF2": 573.0, "r²SCAN+rVV10": 598.0, "optB88-vdW": 648.0, "RPBE": 698.0}, {"member": "Ru(cymene)(chd)", "note": "None up to 923 K in RPBE. With shared crowding, 748 K. At 300 °C rev-vdW-DF2 favours solid C after Ru(cymene)(chd), by 0.74 eV an atom; and RuO2 after O2, by 0.68 eV an atom. The model keeps such atoms on top, for another dose to remove, so a real film may be less pure, or that solid. The precursor's carbon has no sink in the model's main runs, so any that stays shuts the face, and limits the growth by assumption. A lack of deposition by the precursor alone, or a window's upper end, is therefore no sign that it's stable. In the other limit, if its carbon can also become graphite with no barrier, which may be too easy, the precursor alone first goes on depositing at 250 °C in rev-vdW-DF2. Only bare C atoms and chains become graphite, so any other fragments can jam the face, and delay that by over 100 K. RuO2 leaves as fast as its vapour pressure in the model allows at 500 °C in RPBE. That rate is an upper bound, and the pressure can be several powers of ten off, so any etching, onset or end of growth there is unsure. Up to 400 °C the film is etched as RuO4 in only some functionals (350 to 400 °C in RPBE), so that may be their error.", "r²SCAN+rVV10": 473.0}, {"member": "Ru(cymene)(tmm)", "note": "None up to 923 K in RPBE. With shared crowding, 848 K. At 300 °C rev-vdW-DF2 favours solid C after Ru(cymene)(tmm), by 0.82 eV an atom; and RuO2 after O2, by 0.68 eV an atom. The model keeps such atoms on top, for another dose to remove, so a real film may be less pure, or that solid. The precursor's carbon has no sink in the model's main runs, so any that stays shuts the face, and limits the growth by assumption. A lack of deposition by the precursor alone, or a window's upper end, is therefore no sign that it's stable. In the other limit, if its carbon can also become graphite with no barrier, which may be too easy, the precursor alone first goes on depositing at 250 °C in rev-vdW-DF2. Only bare C atoms and chains become graphite, so any other fragments can jam the face, and delay that by over 100 K. RuO2 leaves as fast as its vapour pressure in the model allows at 500 °C in RPBE. That rate is an upper bound, and the pressure can be several powers of ten off, so any etching, onset or end of growth there is unsure. Up to 400 °C the film is etched as RuO4 in only some functionals (350 to 400 °C in RPBE), so that may be their error.", "r²SCAN+rVV10": 473.0, "optB88-vdW": 473.0}, {"member": "Ru(dmbd)(CO)3", "note": "With shared crowding, none. At 300 °C rev-vdW-DF2 favours solid C after Ru(dmbd)(CO)3, by 0.78 eV an atom; and RuO2 after O2, by 0.68 eV an atom. The model keeps such atoms on top, for another dose to remove, so a real film may be less pure, or that solid. The precursor's carbon has no sink in the model's main runs, so any that stays shuts the face, and limits the growth by assumption. A lack of deposition by the precursor alone, or a window's upper end, is therefore no sign that it's stable. In the other limit, if its carbon can also become graphite with no barrier, which may be too easy, the precursor alone first goes on depositing at 275 °C in rev-vdW-DF2. Only bare C atoms and chains become graphite, so any other fragments can jam the face, and delay that by over 100 K. RuO2 leaves as fast as its vapour pressure in the model allows at 500 °C in RPBE. That rate is an upper bound, and the pressure can be several powers of ten off, so any etching, onset or end of growth there is unsure.", "r²SCAN+rVV10": 473.0, "optB88-vdW": 473.0}, {"member": "Ru(dmpd)2", "note": "None up to 923 K in RPBE. With shared crowding, 748 K. At 325 °C rev-vdW-DF2 favours solid C after Ru(dmpd)2, by 1.11 eV an atom; and RuO2 after O2, by 0.66 eV an atom. The model keeps such atoms on top, for another dose to remove, so a real film may be less pure, or that solid. The precursor's carbon has no sink in the model's main runs, so any that stays shuts the face, and limits the growth by assumption. A lack of deposition by the precursor alone, or a window's upper end, is therefore no sign that it's stable. Only bare C atoms and chains become graphite, so any other fragments can jam the face, and delay that by over 100 K. RuO2 leaves as fast as its vapour pressure in the model allows at 500 °C in RPBE. That rate is an upper bound, and the pressure can be several powers of ten off, so any etching, onset or end of growth there is unsure. Up to 400 °C the film is etched as RuO4 in only some functionals (350 to 400 °C in RPBE), so that may be their error.", "rev-vdW-DF2": 498.0, "r²SCAN+rVV10": 523.0, "optB88-vdW": 498.0}, {"member": "Ru(hfac)2(CO)2", "note": "None up to 923 K in RPBE. With shared crowding, 648 K. At 250 °C rev-vdW-DF2 favours solid C after Ru(hfac)2(CO)2, by 0.33 eV an atom; and RuO2 after O2, by 0.72 eV an atom. The model keeps such atoms on top, for another dose to remove, so a real film may be less pure, or that solid. The precursor's carbon has no sink in the model's main runs, so any that stays shuts the face, and limits the growth by assumption. A lack of deposition by the precursor alone, or a window's upper end, is therefore no sign that it's stable. In the other limit, if its carbon can also become graphite with no barrier, which may be too easy, the precursor alone still stops up to 650 °C in rev-vdW-DF2. Other residues, or fragments that don't reach bare C, can still shut the face, so that is no sign of stability either. RuO2 leaves as fast as its vapour pressure in the model allows at 500 °C in RPBE. That rate is an upper bound, and the pressure can be several powers of ten off, so any etching, onset or end of growth there is unsure. Up to 400 °C the film is etched as RuO4 in only some functionals (350 to 400 °C in RPBE), so that may be their error.", "r²SCAN+rVV10": 398.0}, {"member": "Ru(tmm)(CO)3", "note": "With shared crowding, 598 K. At 250 °C rev-vdW-DF2 favours solid C after Ru(tmm)(CO)3, by 1.01 eV an atom; and RuO2 after O2, by 0.72 eV an atom. The model keeps such atoms on top, for another dose to remove, so a real film may be less pure, or that solid. The precursor's carbon has no sink in the model's main runs, so any that stays shuts the face, and limits the growth by assumption. A lack of deposition by the precursor alone, or a window's upper end, is therefore no sign that it's stable. In the other limit, if its carbon can also become graphite with no barrier, which may be too easy, the precursor alone first goes on depositing at 300 °C in rev-vdW-DF2. Only bare C atoms and chains become graphite, so any other fragments can jam the face, and delay that by over 100 K. RuO2 leaves as fast as its vapour pressure in the model allows at 500 °C in RPBE. That rate is an upper bound, and the pressure can be several powers of ten off, so any etching, onset or end of growth there is unsure.", "r²SCAN+rVV10": 423.0, "RPBE": 398.0}, {"member": "Ru3(CO)12", "note": "Perhaps lower in rev-vdW-DF2 and RPBE. With shared crowding, 648 K. How much of it would form wasn't calculated. At 75 °C rev-vdW-DF2 favours solid RuO2 after O2, by 0.86 eV an atom; and RuO2 after H2, by 0.69 eV an atom. The model keeps such atoms on top, for another dose to remove, so a real film may be less pure, or that solid. The precursor's carbon has no sink in the model's main runs, so any that stays shuts the face, and limits the growth by assumption. A lack of deposition by the precursor alone, or a window's upper end, is therefore no sign that it's stable. In the other limit, if its carbon can also become graphite with no barrier, which may be too easy, the precursor alone first goes on depositing at 100 °C in rev-vdW-DF2. Only bare C atoms and chains become graphite, so any other fragments can jam the face, and delay that by over 100 K. RuO2 leaves as fast as its vapour pressure in the model allows at 500 °C in RPBE. That rate is an upper bound, and the pressure can be several powers of ten off, so any etching, onset or end of growth there is unsure.", "optB88-vdW": 348.0}, {"member": "RuCl4", "note": "With shared crowding, 648 K. The model keeps such atoms on top, for another dose to remove, so a real film may be less pure, or that solid. RuCl3 (which is assumed to be as volatile as RuI3) or RuO2 leaves as fast as its vapour pressure in the model allows at 400 to 575 °C in rev-vdW-DF2; 350 to 600 °C in r²SCAN+rVV10; 425 to 625 °C in optB88-vdW; 500 °C in RPBE. That rate is an upper bound, and the pressure can be several powers of ten off, so any etching, onset or end of growth there is unsure. Each functional takes free RuCl4 at its own lowest spin, with 0 unpaired electrons in rev-vdW-DF2, but 4 in r²SCAN+rVV10. On the face they all began from rev-vdW-DF2's spin, so one that favours another may bind it too weakly, by up to several tenths of an eV. Up to 400 °C the film is etched as RuO4 in only some functionals (400 °C in RPBE), so that may be their error.", "r²SCAN+rVV10": 473.0, "optB88-vdW": 473.0, "RPBE": 473.0}, {"member": "RuCp2", "note": "None up to 923 K in RPBE. With shared crowding, 823 K. At 325 °C rev-vdW-DF2 favours solid C after RuCp2, by 0.77 eV an atom; and RuO2 after O2, by 0.66 eV an atom. The model keeps such atoms on top, for another dose to remove, so a real film may be less pure, or that solid. The precursor's carbon has no sink in the model's main runs, so any that stays shuts the face, and limits the growth by assumption. A lack of deposition by the precursor alone, or a window's upper end, is therefore no sign that it's stable. In the other limit, if its carbon can also become graphite with no barrier, which may be too easy, the precursor alone first goes on depositing at 375 °C in rev-vdW-DF2. Only bare C atoms and chains become graphite, so any other fragments can jam the face, and delay that by over 100 K. RuO2 leaves as fast as its vapour pressure in the model allows at 500 °C in RPBE. That rate is an upper bound, and the pressure can be several powers of ten off, so any etching, onset or end of growth there is unsure. Up to 400 °C the film is etched as RuO4 in only some functionals (350 to 400 °C in RPBE), so that may be their error.", "rev-vdW-DF2": 498.0, "r²SCAN+rVV10": 523.0, "optB88-vdW": 523.0}, {"member": "RuH2(PF3)4", "note": "None up to 923 K in RPBE. With shared crowding, 623 K. How much of it would form wasn't calculated. RuO2 leaves as fast as its vapour pressure in the model allows at 500 °C in RPBE. That rate is an upper bound, and the pressure can be several powers of ten off, so any etching, onset or end of growth there is unsure. Up to 400 °C the film is etched as RuO4 in only some functionals (350 to 400 °C in RPBE), so that may be their error.", "r²SCAN+rVV10": 498.0, "optB88-vdW": 473.0}, {"member": "[RuCl2(CO)3]2", "note": "With shared crowding, 648 K. At 250 °C rev-vdW-DF2 favours solid RuO2 after O2, by 0.72 eV an atom. The model keeps such atoms on top, for another dose to remove, so a real film may be less pure, or that solid. The precursor's carbon has no sink in the model's main runs, so any that stays shuts the face, and limits the growth by assumption. A lack of deposition by the precursor alone, or a window's upper end, is therefore no sign that it's stable. In the other limit, if its carbon can also become graphite with no barrier, which may be too easy, the precursor alone first goes on depositing at 300 °C in rev-vdW-DF2. Only bare C atoms and chains become graphite, so any other fragments can jam the face, and delay that by over 100 K. RuCl3 (which is assumed to be as volatile as RuI3) or RuO2 leaves as fast as its vapour pressure in the model allows at 425 to 475 °C in rev-vdW-DF2; 375 to 550 °C in r²SCAN+rVV10; 425 to 525 °C in optB88-vdW; 500 °C in RPBE. That rate is an upper bound, and the pressure can be several powers of ten off, so any etching, onset or end of growth there is unsure.", "r²SCAN+rVV10": 473.0, "RPBE": 473.0}]}, {"quantity": "the lowest temperature at which the precursor by itself goes on depositing its metal, or a carbide, nitride, oxide or phosphide of it, in K", "methods_and_checks": ["Our own mean-field simulations of thermal ALD on one face of the film, every 25 °C from 50 to 650 °C, with rate constants from plane-wave DFT: rev-vdW-DF2's structures and vibrations, and each functional's single points. Doses are 10 Pa of the precursor for 2 s and 100 Pa of each co-reactant for 10 s. optB88-vdW is close kin to rev-vdW-DF2, and RPBE has no dispersion, which can give a molecule a false barrier to landing. The model has only the film's own surface and buries free carbon only where a quantity says so, so it can miss the decomposition that ends a real window. It assumes that by-products never return, so that an uphill cycle can run, that a dose of Si or B limits itself, and that just one layer of a compound film can react in a cycle, and mixes freely. It also assumes that H and a co-reactant's own species don't crowd the precursor's, though in DFT's layers they do. Many windows rest on that, so a note gives rev-vdW-DF2's value with shared crowding where it differs. Each cycle has its own list of steps, whose choice can change a carbon-bearing precursor's growth hundreds of times, and decide whether there is any. A full layer can jam, since a step's products need their whole size in it, which can give a false lack of growth. Growth counts as the film's where it's near its composition, the precursor doesn't go on depositing with its residues, and no one foreign solid stays favoured, with over one atom a nm² of its foreign elements on the face, through all the doses (in unlimited growth, the precursor's) of the last cycle, or of most of the last ones where they swing. One usually is after some dose, so a real film may be impure. Growth doesn't count as self-limited where a longer dose of the precursor, or of a co-reactant with Al or Zn, was found to raise the deposit steeply, to several layers. All four functionals put every checked deposition from a halide, a carbonyl or RuO4 too far uphill, by about half of its enthalpy's mean size, so a lack of growth, or etching, may be false even where they agree. This model missed our pass mark against published processes (70% of each outcome right, and temperatures within 50 K, better than guessing their median and 75% in order). So did an earlier version, whose cases guided its changes. It ran at its own doses, on flat faces, and is fitted to no case, but wasn't built blind to any. Growth counted, self-limited or not, at any temperature that the paper tried, unless one foreign solid stayed favoured. The figures are rev-vdW-DF2's. Its new cases are too few for a pass. Of 6 processes that grew the metal, it grew it in 3, but all of those are just old cases with one more dose. In 6 that grew an oxide or a nitride, it grew no metal, but nothing else either. For 7 precursors, its temperatures of decomposition were a mean 219 K from the published ones (42% of the absolute temperature; +162 K with its sign), or 120 K (23%; +40 K) if their carbon can become graphite, against 85 K for guessing their median. Many of the published ones are only upper bounds, and one is disputed. On the old cases, which are no test of the changes, it grew the metal in 19 of the 24 that did (RPBE in 4, and rev-vdW-DF2 in 2 if every adsorbate crowds every other), and wrongly in 3 of the 11 that didn't. It was off by 78 K (16%; +58 K) in 18 lowest reported temperatures of growth, against 47 K for guessing, and by 267 K (50%; +255 K) in 8 of decomposition, or 126 K (24%; +37 K) with graphite, against 86 K. Temperatures outside 50 to 650 °C count as those ends, and without graphite 9 of the 15 precursors didn't decompose below 650 °C. Most of the processes that grew the metal burn the ligands of Ru, Rh or Ir, and none confirms the model's growth from a chloride, or of a silicide or an aluminide. The model also missed our pass mark on published processes for Co, Cu, Ni, Pt, W and four nitrides, with no silicide or aluminide among them. They were listed beforehand, but the model was then changed after runs on closely related cycles, and a few weren't calculated. In rev-vdW-DF2 it grew the metal in 13 of 15 that did (7 if every adsorbate crowds every other, and 4 in RPBE), though two of those were only a Cu precursor's own decomposition. The count stayed at 13 until more of nitrogen's steps were added, which made it 14, but that came after these results had been seen, so the gain is no test. It grew the metal in just 2 of 12 more that had been set aside as poorer tests. It grew a conducting nitride in 2 of 10 that did, and only from 450 °C. Of 28 that gave an oxide, another nitride or nothing, it wrongly grew the conductor in 11 (4 with that crowding), and nothing in 14. With O₂ or O₃ as the only co-reactant, all 12 processes of Co, Cu, Ni and W really gave oxides, but it gave the metal in 7. It was off by a mean 122 K (23% of the absolute temperature; +89 K with its sign) in 11 lowest reported temperatures of growth, most of all on the nitrides, against 79 K for guessing their median. In 11 temperatures of decomposition, many only bounds and none on Cu or Ni, it was off by 264 K (51%; +264 K), or 135 K (26%; +84 K) with graphite, against 66 K. Those figures count as 650 °C the 2 that didn't grow below that, and the 7 that didn't decompose (1 with graphite)."], "members": [{"member": "Ru(C2H5)Cp(CO)2", "note": "No temperature can be given in rev-vdW-DF2, r²SCAN+rVV10, optB88-vdW and RPBE. The precursor's carbon has no sink in the model's main runs, so any that stays shuts the face, and limits the growth by assumption. A lack of deposition by the precursor alone, or a window's upper end, is therefore no sign that it's stable. In the other limit, if its carbon can also become graphite with no barrier, which may be too easy, the precursor alone first goes on depositing at 375 °C in rev-vdW-DF2. Only bare C atoms and chains become graphite, so any other fragments can jam the face, and delay that by over 100 K."}, {"member": "Ru(C6H6)(chd)", "note": "No temperature can be given in RPBE. Perhaps lower in rev-vdW-DF2, r²SCAN+rVV10 and optB88-vdW. Its outcome depends on steps whose tops weren't found. The precursor's carbon has no sink in the model's main runs, so any that stays shuts the face, and limits the growth by assumption. A lack of deposition by the precursor alone, or a window's upper end, is therefore no sign that it's stable. In the other limit, if its carbon can also become graphite with no barrier, which may be too easy, the precursor alone first goes on depositing at 50 °C in rev-vdW-DF2. Only bare C atoms and chains become graphite, so any other fragments can jam the face, and delay that by over 100 K."}, {"member": "Ru(C6H6)(tmm)", "note": "No temperature can be given in rev-vdW-DF2, r²SCAN+rVV10, optB88-vdW and RPBE. The precursor's carbon has no sink in the model's main runs, so any that stays shuts the face, and limits the growth by assumption. A lack of deposition by the precursor alone, or a window's upper end, is therefore no sign that it's stable. In the other limit, if its carbon can also become graphite with no barrier, which may be too easy, the precursor alone first goes on depositing at 275 °C in rev-vdW-DF2. Only bare C atoms and chains become graphite, so any other fragments can jam the face, and delay that by over 100 K."}, {"member": "Ru(CH2CHCH2)2(cod)", "note": "No temperature can be given in rev-vdW-DF2, r²SCAN+rVV10, optB88-vdW and RPBE. The precursor's carbon has no sink in the model's main runs, so any that stays shuts the face, and limits the growth by assumption. A lack of deposition by the precursor alone, or a window's upper end, is therefore no sign that it's stable. In the other limit, if its carbon can also become graphite with no barrier, which may be too easy, the precursor alone first goes on depositing at 350 °C in rev-vdW-DF2. Only bare C atoms and chains become graphite, so any other fragments can jam the face, and delay that by over 100 K."}, {"member": "Ru(CH2CHCHCH2)(CO)3", "note": "No temperature can be given in r²SCAN+rVV10 and RPBE. With shared crowding, 873 K. As the precursor lands, a ligand already lets go of much of its hold on the metal, so its binding includes that, and its first barriers aren't those of the whole molecule. Whether a search finds such a form is partly chance, and can make similar precursors' binding differ by over 2 eV. The precursor's carbon has no sink in the model's main runs, so any that stays shuts the face, and limits the growth by assumption. A lack of deposition by the precursor alone, or a window's upper end, is therefore no sign that it's stable. In the other limit, if its carbon can also become graphite with no barrier, which may be too easy, the precursor alone first goes on depositing at 250 °C in rev-vdW-DF2. Only bare C atoms and chains become graphite, so any other fragments can jam the face, and delay that by over 100 K.", "rev-vdW-DF2": 898.0, "optB88-vdW": 848.0}, {"member": "Ru(CH2CHCHCH2)(PhEt)", "note": "No temperature can be given in rev-vdW-DF2, r²SCAN+rVV10, optB88-vdW and RPBE. As the precursor lands, a ligand already lets go of much of its hold on the metal, so its binding includes that, and its first barriers aren't those of the whole molecule. Whether a search finds such a form is partly chance, and can make similar precursors' binding differ by over 2 eV. The precursor's carbon has no sink in the model's main runs, so any that stays shuts the face, and limits the growth by assumption. A lack of deposition by the precursor alone, or a window's upper end, is therefore no sign that it's stable. Only bare C atoms and chains become graphite, so any other fragments can jam the face, and delay that by over 100 K."}, {"member": "Ru(CH3)Cp(CO)2", "note": "No temperature can be given in rev-vdW-DF2, r²SCAN+rVV10, optB88-vdW and RPBE. The precursor's carbon has no sink in the model's main runs, so any that stays shuts the face, and limits the growth by assumption. A lack of deposition by the precursor alone, or a window's upper end, is therefore no sign that it's stable. In the other limit, if its carbon can also become graphite with no barrier, which may be too easy, the precursor alone first goes on depositing at 400 °C in rev-vdW-DF2. Only bare C atoms and chains become graphite, so any other fragments can jam the face, and delay that by over 100 K."}, {"member": "Ru(CO)5", "note": "Perhaps lower in optB88-vdW and RPBE. The precursor's carbon has no sink in the model's main runs, so any that stays shuts the face, and limits the growth by assumption. A lack of deposition by the precursor alone, or a window's upper end, is therefore no sign that it's stable. In the other limit, if its carbon can also become graphite with no barrier, which may be too easy, the precursor alone first goes on depositing at 75 °C in rev-vdW-DF2. Only bare C atoms and chains become graphite, so any other fragments can jam the face, and delay that by over 100 K.", "rev-vdW-DF2": 348.0, "r²SCAN+rVV10": 398.0}, {"member": "Ru(EtCp)(dmpd)", "note": "No temperature can be given in rev-vdW-DF2, r²SCAN+rVV10, optB88-vdW and RPBE. The precursor's carbon has no sink in the model's main runs, so any that stays shuts the face, and limits the growth by assumption. A lack of deposition by the precursor alone, or a window's upper end, is therefore no sign that it's stable. In the other limit, if its carbon can also become graphite with no barrier, which may be too easy, the precursor alone first goes on depositing at 250 °C in rev-vdW-DF2. Only bare C atoms and chains become graphite, so any other fragments can jam the face, and delay that by over 100 K."}, {"member": "Ru(EtCp)2", "note": "No temperature can be given in rev-vdW-DF2, r²SCAN+rVV10, optB88-vdW and RPBE. The precursor's carbon has no sink in the model's main runs, so any that stays shuts the face, and limits the growth by assumption. A lack of deposition by the precursor alone, or a window's upper end, is therefore no sign that it's stable. In the other limit, if its carbon can also become graphite with no barrier, which may be too easy, the precursor alone first goes on depositing at 250 °C in rev-vdW-DF2. Only bare C atoms and chains become graphite, so any other fragments can jam the face, and delay that by over 100 K."}, {"member": "Ru(Me-amd)2(CO)2", "note": "No temperature can be given in rev-vdW-DF2, r²SCAN+rVV10, optB88-vdW and RPBE. As the precursor lands, a ligand already lets go of much of its hold on the metal, so its binding includes that, and its first barriers aren't those of the whole molecule. Whether a search finds such a form is partly chance, and can make similar precursors' binding differ by over 2 eV. The precursor's carbon has no sink in the model's main runs, so any that stays shuts the face, and limits the growth by assumption. A lack of deposition by the precursor alone, or a window's upper end, is therefore no sign that it's stable. Only bare C atoms and chains become graphite, so any other fragments can jam the face, and delay that by over 100 K."}, {"member": "Ru(MeCp)2", "note": "No temperature can be given in rev-vdW-DF2, r²SCAN+rVV10, optB88-vdW and RPBE. The precursor's carbon has no sink in the model's main runs, so any that stays shuts the face, and limits the growth by assumption. A lack of deposition by the precursor alone, or a window's upper end, is therefore no sign that it's stable. In the other limit, if its carbon can also become graphite with no barrier, which may be too easy, the precursor alone first goes on depositing at 375 °C in rev-vdW-DF2. Only bare C atoms and chains become graphite, so any other fragments can jam the face, and delay that by over 100 K."}, {"member": "Ru(PF3)5", "note": "None up to 923 K in rev-vdW-DF2 and RPBE.", "r²SCAN+rVV10": 748.0, "optB88-vdW": 648.0}, {"member": "Ru(PhEt)(chd)", "note": "No temperature can be given in rev-vdW-DF2, r²SCAN+rVV10 and RPBE. The precursor's carbon has no sink in the model's main runs, so any that stays shuts the face, and limits the growth by assumption. A lack of deposition by the precursor alone, or a window's upper end, is therefore no sign that it's stable. In the other limit, if its carbon can also become graphite with no barrier, which may be too easy, the precursor alone first goes on depositing at 225 °C in rev-vdW-DF2. Only bare C atoms and chains become graphite, so any other fragments can jam the face, and delay that by over 100 K.", "optB88-vdW": 773.0}, {"member": "Ru(acac)2(CO)2", "note": "No temperature can be given in rev-vdW-DF2, r²SCAN+rVV10, optB88-vdW and RPBE. The precursor's carbon has no sink in the model's main runs, so any that stays shuts the face, and limits the growth by assumption. A lack of deposition by the precursor alone, or a window's upper end, is therefore no sign that it's stable. Only bare C atoms and chains become graphite, so any other fragments can jam the face, and delay that by over 100 K."}, {"member": "Ru(acac)3", "note": "No temperature can be given in rev-vdW-DF2, r²SCAN+rVV10, optB88-vdW and RPBE. The precursor's carbon has no sink in the model's main runs, so any that stays shuts the face, and limits the growth by assumption. A lack of deposition by the precursor alone, or a window's upper end, is therefore no sign that it's stable. Only bare C atoms and chains become graphite, so any other fragments can jam the face, and delay that by over 100 K."}, {"member": "Ru(chd)(CO)3", "note": "The precursor's carbon has no sink in the model's main runs, so any that stays shuts the face, and limits the growth by assumption. A lack of deposition by the precursor alone, or a window's upper end, is therefore no sign that it's stable. In the other limit, if its carbon can also become graphite with no barrier, which may be too easy, the precursor alone first goes on depositing at 100 °C in rev-vdW-DF2. Only bare C atoms and chains become graphite, so any other fragments can jam the face, and delay that by over 100 K.", "optB88-vdW": 348.0}, {"member": "Ru(cod)(CO)3", "note": "No temperature can be given in rev-vdW-DF2, r²SCAN+rVV10 and RPBE. The precursor's carbon has no sink in the model's main runs, so any that stays shuts the face, and limits the growth by assumption. A lack of deposition by the precursor alone, or a window's upper end, is therefore no sign that it's stable. In the other limit, if its carbon can also become graphite with no barrier, which may be too easy, the precursor alone first goes on depositing at 325 °C in rev-vdW-DF2. Only bare C atoms and chains become graphite, so any other fragments can jam the face, and delay that by over 100 K.", "optB88-vdW": 923.0}, {"member": "Ru(cymene)(chd)", "note": "No temperature can be given in rev-vdW-DF2, r²SCAN+rVV10, optB88-vdW and RPBE. The precursor's carbon has no sink in the model's main runs, so any that stays shuts the face, and limits the growth by assumption. A lack of deposition by the precursor alone, or a window's upper end, is therefore no sign that it's stable. In the other limit, if its carbon can also become graphite with no barrier, which may be too easy, the precursor alone first goes on depositing at 250 °C in rev-vdW-DF2. Only bare C atoms and chains become graphite, so any other fragments can jam the face, and delay that by over 100 K."}, {"member": "Ru(cymene)(tmm)", "note": "No temperature can be given in rev-vdW-DF2, r²SCAN+rVV10, optB88-vdW and RPBE. The precursor's carbon has no sink in the model's main runs, so any that stays shuts the face, and limits the growth by assumption. A lack of deposition by the precursor alone, or a window's upper end, is therefore no sign that it's stable. In the other limit, if its carbon can also become graphite with no barrier, which may be too easy, the precursor alone first goes on depositing at 250 °C in rev-vdW-DF2. Only bare C atoms and chains become graphite, so any other fragments can jam the face, and delay that by over 100 K."}, {"member": "Ru(dmbd)(CO)3", "note": "No temperature can be given in RPBE. With shared crowding, 673 K. The precursor's carbon has no sink in the model's main runs, so any that stays shuts the face, and limits the growth by assumption. A lack of deposition by the precursor alone, or a window's upper end, is therefore no sign that it's stable. In the other limit, if its carbon can also become graphite with no barrier, which may be too easy, the precursor alone first goes on depositing at 275 °C in rev-vdW-DF2. Only bare C atoms and chains become graphite, so any other fragments can jam the face, and delay that by over 100 K.", "rev-vdW-DF2": 698.0, "r²SCAN+rVV10": 723.0, "optB88-vdW": 673.0}, {"member": "Ru(dmpd)2", "note": "No temperature can be given in rev-vdW-DF2, r²SCAN+rVV10, optB88-vdW and RPBE. The precursor's carbon has no sink in the model's main runs, so any that stays shuts the face, and limits the growth by assumption. A lack of deposition by the precursor alone, or a window's upper end, is therefore no sign that it's stable. Only bare C atoms and chains become graphite, so any other fragments can jam the face, and delay that by over 100 K."}, {"member": "Ru(hfac)2(CO)2", "note": "No temperature can be given in rev-vdW-DF2, r²SCAN+rVV10, optB88-vdW and RPBE. The precursor's carbon has no sink in the model's main runs, so any that stays shuts the face, and limits the growth by assumption. A lack of deposition by the precursor alone, or a window's upper end, is therefore no sign that it's stable. In the other limit, if its carbon can also become graphite with no barrier, which may be too easy, the precursor alone still stops up to 650 °C in rev-vdW-DF2. Other residues, or fragments that don't reach bare C, can still shut the face, so that is no sign of stability either."}, {"member": "Ru(tmm)(CO)3", "note": "No temperature can be given in RPBE. With shared crowding, 598 K. The precursor's carbon has no sink in the model's main runs, so any that stays shuts the face, and limits the growth by assumption. A lack of deposition by the precursor alone, or a window's upper end, is therefore no sign that it's stable. In the other limit, if its carbon can also become graphite with no barrier, which may be too easy, the precursor alone first goes on depositing at 300 °C in rev-vdW-DF2. Only bare C atoms and chains become graphite, so any other fragments can jam the face, and delay that by over 100 K.", "rev-vdW-DF2": 623.0, "r²SCAN+rVV10": 648.0, "optB88-vdW": 598.0}, {"member": "Ru3(CO)12", "note": "Perhaps lower in RPBE. The precursor's carbon has no sink in the model's main runs, so any that stays shuts the face, and limits the growth by assumption. A lack of deposition by the precursor alone, or a window's upper end, is therefore no sign that it's stable. In the other limit, if its carbon can also become graphite with no barrier, which may be too easy, the precursor alone first goes on depositing at 100 °C in rev-vdW-DF2. Only bare C atoms and chains become graphite, so any other fragments can jam the face, and delay that by over 100 K.", "r²SCAN+rVV10": 398.0, "optB88-vdW": 348.0}, {"member": "RuCl4", "note": "RuCl3 (which is assumed to be as volatile as RuI3) leaves as fast as its vapour pressure in the model allows at 400 to 575 °C in rev-vdW-DF2; 350 to 600 °C in r²SCAN+rVV10; 425 to 625 °C in optB88-vdW. That rate is an upper bound, and the pressure can be several powers of ten off, so any etching, onset or end of growth there is unsure. Each functional takes free RuCl4 at its own lowest spin, with 0 unpaired electrons in rev-vdW-DF2, but 4 in r²SCAN+rVV10. On the face they all began from rev-vdW-DF2's spin, so one that favours another may bind it too weakly, by up to several tenths of an eV.", "rev-vdW-DF2": 498.0, "r²SCAN+rVV10": 573.0, "optB88-vdW": 498.0, "RPBE": 698.0}, {"member": "RuCp2", "note": "No temperature can be given in rev-vdW-DF2, r²SCAN+rVV10, optB88-vdW and RPBE. The precursor's carbon has no sink in the model's main runs, so any that stays shuts the face, and limits the growth by assumption. A lack of deposition by the precursor alone, or a window's upper end, is therefore no sign that it's stable. In the other limit, if its carbon can also become graphite with no barrier, which may be too easy, the precursor alone first goes on depositing at 375 °C in rev-vdW-DF2. Only bare C atoms and chains become graphite, so any other fragments can jam the face, and delay that by over 100 K."}, {"member": "RuH2(PF3)4", "note": "None up to 923 K in RPBE. Perhaps lower in rev-vdW-DF2, r²SCAN+rVV10 and optB88-vdW."}, {"member": "[RuCl2(CO)3]2", "note": "The precursor's carbon has no sink in the model's main runs, so any that stays shuts the face, and limits the growth by assumption. A lack of deposition by the precursor alone, or a window's upper end, is therefore no sign that it's stable. In the other limit, if its carbon can also become graphite with no barrier, which may be too easy, the precursor alone first goes on depositing at 300 °C in rev-vdW-DF2. Only bare C atoms and chains become graphite, so any other fragments can jam the face, and delay that by over 100 K. RuCl3 (which is assumed to be as volatile as RuI3) leaves as fast as its vapour pressure in the model allows at 425 to 475 °C in rev-vdW-DF2; 375 to 550 °C in r²SCAN+rVV10; 425 to 525 °C in optB88-vdW. That rate is an upper bound, and the pressure can be several powers of ten off, so any etching, onset or end of growth there is unsure.", "rev-vdW-DF2": 573.0, "r²SCAN+rVV10": 623.0, "optB88-vdW": 598.0, "RPBE": 623.0}]}, {"quantity": "the lowest temperature at which one dose of the precursor by itself leaves a C atom a nm² in broken ligands, in K", "methods_and_checks": ["Our own mean-field simulations of thermal ALD on one face of the film, every 25 °C from 50 to 650 °C, with rate constants from plane-wave DFT: rev-vdW-DF2's structures and vibrations, and each functional's single points. Doses are 10 Pa of the precursor for 2 s and 100 Pa of each co-reactant for 10 s. optB88-vdW is close kin to rev-vdW-DF2, and RPBE has no dispersion, which can give a molecule a false barrier to landing. The model has only the film's own surface and buries free carbon only where a quantity says so, so it can miss the decomposition that ends a real window. It assumes that by-products never return, so that an uphill cycle can run, that a dose of Si or B limits itself, and that just one layer of a compound film can react in a cycle, and mixes freely. It also assumes that H and a co-reactant's own species don't crowd the precursor's, though in DFT's layers they do. Many windows rest on that, so a note gives rev-vdW-DF2's value with shared crowding where it differs. Each cycle has its own list of steps, whose choice can change a carbon-bearing precursor's growth hundreds of times, and decide whether there is any. A full layer can jam, since a step's products need their whole size in it, which can give a false lack of growth. Growth counts as the film's where it's near its composition, the precursor doesn't go on depositing with its residues, and no one foreign solid stays favoured, with over one atom a nm² of its foreign elements on the face, through all the doses (in unlimited growth, the precursor's) of the last cycle, or of most of the last ones where they swing. One usually is after some dose, so a real film may be impure. Growth doesn't count as self-limited where a longer dose of the precursor, or of a co-reactant with Al or Zn, was found to raise the deposit steeply, to several layers. All four functionals put every checked deposition from a halide, a carbonyl or RuO4 too far uphill, by about half of its enthalpy's mean size, so a lack of growth, or etching, may be false even where they agree. This model missed our pass mark against published processes (70% of each outcome right, and temperatures within 50 K, better than guessing their median and 75% in order). So did an earlier version, whose cases guided its changes. It ran at its own doses, on flat faces, and is fitted to no case, but wasn't built blind to any. Growth counted, self-limited or not, at any temperature that the paper tried, unless one foreign solid stayed favoured. The figures are rev-vdW-DF2's. Its new cases are too few for a pass. Of 6 processes that grew the metal, it grew it in 3, but all of those are just old cases with one more dose. In 6 that grew an oxide or a nitride, it grew no metal, but nothing else either. For 7 precursors, its temperatures of decomposition were a mean 219 K from the published ones (42% of the absolute temperature; +162 K with its sign), or 120 K (23%; +40 K) if their carbon can become graphite, against 85 K for guessing their median. Many of the published ones are only upper bounds, and one is disputed. On the old cases, which are no test of the changes, it grew the metal in 19 of the 24 that did (RPBE in 4, and rev-vdW-DF2 in 2 if every adsorbate crowds every other), and wrongly in 3 of the 11 that didn't. It was off by 78 K (16%; +58 K) in 18 lowest reported temperatures of growth, against 47 K for guessing, and by 267 K (50%; +255 K) in 8 of decomposition, or 126 K (24%; +37 K) with graphite, against 86 K. Temperatures outside 50 to 650 °C count as those ends, and without graphite 9 of the 15 precursors didn't decompose below 650 °C. Most of the processes that grew the metal burn the ligands of Ru, Rh or Ir, and none confirms the model's growth from a chloride, or of a silicide or an aluminide. The model also missed our pass mark on published processes for Co, Cu, Ni, Pt, W and four nitrides, with no silicide or aluminide among them. They were listed beforehand, but the model was then changed after runs on closely related cycles, and a few weren't calculated. In rev-vdW-DF2 it grew the metal in 13 of 15 that did (7 if every adsorbate crowds every other, and 4 in RPBE), though two of those were only a Cu precursor's own decomposition. The count stayed at 13 until more of nitrogen's steps were added, which made it 14, but that came after these results had been seen, so the gain is no test. It grew the metal in just 2 of 12 more that had been set aside as poorer tests. It grew a conducting nitride in 2 of 10 that did, and only from 450 °C. Of 28 that gave an oxide, another nitride or nothing, it wrongly grew the conductor in 11 (4 with that crowding), and nothing in 14. With O₂ or O₃ as the only co-reactant, all 12 processes of Co, Cu, Ni and W really gave oxides, but it gave the metal in 7. It was off by a mean 122 K (23% of the absolute temperature; +89 K with its sign) in 11 lowest reported temperatures of growth, most of all on the nitrides, against 79 K for guessing their median. In 11 temperatures of decomposition, many only bounds and none on Cu or Ni, it was off by 264 K (51%; +264 K), or 135 K (26%; +84 K) with graphite, against 66 K. Those figures count as 650 °C the 2 that didn't grow below that, and the 7 that didn't decompose (1 with graphite)."], "members": [{"member": "Ru(C2H5)Cp(CO)2", "note": "Perhaps lower in rev-vdW-DF2, r²SCAN+rVV10, optB88-vdW and RPBE. The precursor's carbon has no sink in the model's main runs, so any that stays shuts the face, and limits the growth by assumption. A lack of deposition by the precursor alone, or a window's upper end, is therefore no sign that it's stable. In the other limit, if its carbon can also become graphite with no barrier, which may be too easy, the precursor alone first goes on depositing at 375 °C in rev-vdW-DF2. Only bare C atoms and chains become graphite, so any other fragments can jam the face, and delay that by over 100 K."}, {"member": "Ru(C6H6)(chd)", "note": "None up to 923 K in RPBE. Perhaps lower in rev-vdW-DF2, r²SCAN+rVV10 and optB88-vdW. Its outcome depends on steps whose tops weren't found. The precursor's carbon has no sink in the model's main runs, so any that stays shuts the face, and limits the growth by assumption. A lack of deposition by the precursor alone, or a window's upper end, is therefore no sign that it's stable. In the other limit, if its carbon can also become graphite with no barrier, which may be too easy, the precursor alone first goes on depositing at 50 °C in rev-vdW-DF2. Only bare C atoms and chains become graphite, so any other fragments can jam the face, and delay that by over 100 K."}, {"member": "Ru(C6H6)(tmm)", "note": "None up to 923 K in RPBE. Perhaps lower in rev-vdW-DF2, r²SCAN+rVV10 and optB88-vdW. The precursor's carbon has no sink in the model's main runs, so any that stays shuts the face, and limits the growth by assumption. A lack of deposition by the precursor alone, or a window's upper end, is therefore no sign that it's stable. In the other limit, if its carbon can also become graphite with no barrier, which may be too easy, the precursor alone first goes on depositing at 275 °C in rev-vdW-DF2. Only bare C atoms and chains become graphite, so any other fragments can jam the face, and delay that by over 100 K."}, {"member": "Ru(CH2CHCH2)2(cod)", "note": "None up to 923 K in RPBE. Perhaps lower in rev-vdW-DF2, r²SCAN+rVV10 and optB88-vdW. The precursor's carbon has no sink in the model's main runs, so any that stays shuts the face, and limits the growth by assumption. A lack of deposition by the precursor alone, or a window's upper end, is therefore no sign that it's stable. In the other limit, if its carbon can also become graphite with no barrier, which may be too easy, the precursor alone first goes on depositing at 350 °C in rev-vdW-DF2. Only bare C atoms and chains become graphite, so any other fragments can jam the face, and delay that by over 100 K."}, {"member": "Ru(CH2CHCHCH2)(CO)3", "note": "Perhaps lower in rev-vdW-DF2, r²SCAN+rVV10, optB88-vdW and RPBE. As the precursor lands, a ligand already lets go of much of its hold on the metal, so its binding includes that, and its first barriers aren't those of the whole molecule. Whether a search finds such a form is partly chance, and can make similar precursors' binding differ by over 2 eV. The precursor's carbon has no sink in the model's main runs, so any that stays shuts the face, and limits the growth by assumption. A lack of deposition by the precursor alone, or a window's upper end, is therefore no sign that it's stable. In the other limit, if its carbon can also become graphite with no barrier, which may be too easy, the precursor alone first goes on depositing at 250 °C in rev-vdW-DF2. Only bare C atoms and chains become graphite, so any other fragments can jam the face, and delay that by over 100 K."}, {"member": "Ru(CH2CHCHCH2)(PhEt)", "note": "Perhaps lower in rev-vdW-DF2, r²SCAN+rVV10, optB88-vdW and RPBE. As the precursor lands, a ligand already lets go of much of its hold on the metal, so its binding includes that, and its first barriers aren't those of the whole molecule. Whether a search finds such a form is partly chance, and can make similar precursors' binding differ by over 2 eV. The precursor's carbon has no sink in the model's main runs, so any that stays shuts the face, and limits the growth by assumption. A lack of deposition by the precursor alone, or a window's upper end, is therefore no sign that it's stable. Only bare C atoms and chains become graphite, so any other fragments can jam the face, and delay that by over 100 K."}, {"member": "Ru(CH3)Cp(CO)2", "note": "Perhaps lower in rev-vdW-DF2, r²SCAN+rVV10, optB88-vdW and RPBE. The precursor's carbon has no sink in the model's main runs, so any that stays shuts the face, and limits the growth by assumption. A lack of deposition by the precursor alone, or a window's upper end, is therefore no sign that it's stable. In the other limit, if its carbon can also become graphite with no barrier, which may be too easy, the precursor alone first goes on depositing at 400 °C in rev-vdW-DF2. Only bare C atoms and chains become graphite, so any other fragments can jam the face, and delay that by over 100 K."}, {"member": "Ru(CO)5", "note": "None up to 923 K in RPBE. The precursor's carbon has no sink in the model's main runs, so any that stays shuts the face, and limits the growth by assumption. A lack of deposition by the precursor alone, or a window's upper end, is therefore no sign that it's stable. In the other limit, if its carbon can also become graphite with no barrier, which may be too easy, the precursor alone first goes on depositing at 75 °C in rev-vdW-DF2. Only bare C atoms and chains become graphite, so any other fragments can jam the face, and delay that by over 100 K.", "rev-vdW-DF2": 848.0, "r²SCAN+rVV10": 898.0, "optB88-vdW": 848.0}, {"member": "Ru(EtCp)(dmpd)", "note": "None up to 923 K in RPBE. Perhaps lower in rev-vdW-DF2, r²SCAN+rVV10 and optB88-vdW. The precursor's carbon has no sink in the model's main runs, so any that stays shuts the face, and limits the growth by assumption. A lack of deposition by the precursor alone, or a window's upper end, is therefore no sign that it's stable. In the other limit, if its carbon can also become graphite with no barrier, which may be too easy, the precursor alone first goes on depositing at 250 °C in rev-vdW-DF2. Only bare C atoms and chains become graphite, so any other fragments can jam the face, and delay that by over 100 K."}, {"member": "Ru(EtCp)2", "note": "None up to 923 K in RPBE. Perhaps lower in rev-vdW-DF2, r²SCAN+rVV10 and optB88-vdW. The precursor's carbon has no sink in the model's main runs, so any that stays shuts the face, and limits the growth by assumption. A lack of deposition by the precursor alone, or a window's upper end, is therefore no sign that it's stable. In the other limit, if its carbon can also become graphite with no barrier, which may be too easy, the precursor alone first goes on depositing at 250 °C in rev-vdW-DF2. Only bare C atoms and chains become graphite, so any other fragments can jam the face, and delay that by over 100 K."}, {"member": "Ru(Me-amd)2(CO)2", "note": "Perhaps lower in rev-vdW-DF2, r²SCAN+rVV10, optB88-vdW and RPBE. As the precursor lands, a ligand already lets go of much of its hold on the metal, so its binding includes that, and its first barriers aren't those of the whole molecule. Whether a search finds such a form is partly chance, and can make similar precursors' binding differ by over 2 eV. The precursor's carbon has no sink in the model's main runs, so any that stays shuts the face, and limits the growth by assumption. A lack of deposition by the precursor alone, or a window's upper end, is therefore no sign that it's stable. Only bare C atoms and chains become graphite, so any other fragments can jam the face, and delay that by over 100 K."}, {"member": "Ru(MeCp)2", "note": "None up to 923 K in RPBE. Perhaps lower in rev-vdW-DF2, r²SCAN+rVV10 and optB88-vdW. The precursor's carbon has no sink in the model's main runs, so any that stays shuts the face, and limits the growth by assumption. A lack of deposition by the precursor alone, or a window's upper end, is therefore no sign that it's stable. In the other limit, if its carbon can also become graphite with no barrier, which may be too easy, the precursor alone first goes on depositing at 375 °C in rev-vdW-DF2. Only bare C atoms and chains become graphite, so any other fragments can jam the face, and delay that by over 100 K."}, {"member": "Ru(PhEt)(chd)", "note": "None up to 923 K in RPBE. Perhaps lower in rev-vdW-DF2, r²SCAN+rVV10 and optB88-vdW. The precursor's carbon has no sink in the model's main runs, so any that stays shuts the face, and limits the growth by assumption. A lack of deposition by the precursor alone, or a window's upper end, is therefore no sign that it's stable. In the other limit, if its carbon can also become graphite with no barrier, which may be too easy, the precursor alone first goes on depositing at 225 °C in rev-vdW-DF2. Only bare C atoms and chains become graphite, so any other fragments can jam the face, and delay that by over 100 K."}, {"member": "Ru(acac)2(CO)2", "note": "None up to 923 K in RPBE. Perhaps lower in rev-vdW-DF2, r²SCAN+rVV10 and optB88-vdW. The precursor's carbon has no sink in the model's main runs, so any that stays shuts the face, and limits the growth by assumption. A lack of deposition by the precursor alone, or a window's upper end, is therefore no sign that it's stable. Only bare C atoms and chains become graphite, so any other fragments can jam the face, and delay that by over 100 K."}, {"member": "Ru(acac)3", "note": "None up to 923 K in RPBE. Perhaps lower in rev-vdW-DF2, r²SCAN+rVV10 and optB88-vdW. The precursor's carbon has no sink in the model's main runs, so any that stays shuts the face, and limits the growth by assumption. A lack of deposition by the precursor alone, or a window's upper end, is therefore no sign that it's stable. Only bare C atoms and chains become graphite, so any other fragments can jam the face, and delay that by over 100 K."}, {"member": "Ru(chd)(CO)3", "note": "With shared crowding, 623 K. The precursor's carbon has no sink in the model's main runs, so any that stays shuts the face, and limits the growth by assumption. A lack of deposition by the precursor alone, or a window's upper end, is therefore no sign that it's stable. In the other limit, if its carbon can also become graphite with no barrier, which may be too easy, the precursor alone first goes on depositing at 100 °C in rev-vdW-DF2. Only bare C atoms and chains become graphite, so any other fragments can jam the face, and delay that by over 100 K.", "rev-vdW-DF2": 598.0, "r²SCAN+rVV10": 623.0, "optB88-vdW": 573.0}, {"member": "Ru(cod)(CO)3", "note": "Perhaps lower in rev-vdW-DF2, r²SCAN+rVV10, optB88-vdW and RPBE. The precursor's carbon has no sink in the model's main runs, so any that stays shuts the face, and limits the growth by assumption. A lack of deposition by the precursor alone, or a window's upper end, is therefore no sign that it's stable. In the other limit, if its carbon can also become graphite with no barrier, which may be too easy, the precursor alone first goes on depositing at 325 °C in rev-vdW-DF2. Only bare C atoms and chains become graphite, so any other fragments can jam the face, and delay that by over 100 K."}, {"member": "Ru(cymene)(chd)", "note": "None up to 923 K in RPBE. Perhaps lower in rev-vdW-DF2, r²SCAN+rVV10 and optB88-vdW. The precursor's carbon has no sink in the model's main runs, so any that stays shuts the face, and limits the growth by assumption. A lack of deposition by the precursor alone, or a window's upper end, is therefore no sign that it's stable. In the other limit, if its carbon can also become graphite with no barrier, which may be too easy, the precursor alone first goes on depositing at 250 °C in rev-vdW-DF2. Only bare C atoms and chains become graphite, so any other fragments can jam the face, and delay that by over 100 K."}, {"member": "Ru(cymene)(tmm)", "note": "None up to 923 K in RPBE. Perhaps lower in rev-vdW-DF2, r²SCAN+rVV10 and optB88-vdW. The precursor's carbon has no sink in the model's main runs, so any that stays shuts the face, and limits the growth by assumption. A lack of deposition by the precursor alone, or a window's upper end, is therefore no sign that it's stable. In the other limit, if its carbon can also become graphite with no barrier, which may be too easy, the precursor alone first goes on depositing at 250 °C in rev-vdW-DF2. Only bare C atoms and chains become graphite, so any other fragments can jam the face, and delay that by over 100 K."}, {"member": "Ru(dmbd)(CO)3", "note": "Perhaps lower in rev-vdW-DF2, r²SCAN+rVV10, optB88-vdW and RPBE. The precursor's carbon has no sink in the model's main runs, so any that stays shuts the face, and limits the growth by assumption. A lack of deposition by the precursor alone, or a window's upper end, is therefore no sign that it's stable. In the other limit, if its carbon can also become graphite with no barrier, which may be too easy, the precursor alone first goes on depositing at 275 °C in rev-vdW-DF2. Only bare C atoms and chains become graphite, so any other fragments can jam the face, and delay that by over 100 K."}, {"member": "Ru(dmpd)2", "note": "None up to 923 K in RPBE. Perhaps lower in rev-vdW-DF2, r²SCAN+rVV10 and optB88-vdW. The precursor's carbon has no sink in the model's main runs, so any that stays shuts the face, and limits the growth by assumption. A lack of deposition by the precursor alone, or a window's upper end, is therefore no sign that it's stable. Only bare C atoms and chains become graphite, so any other fragments can jam the face, and delay that by over 100 K."}, {"member": "Ru(hfac)2(CO)2", "note": "None up to 923 K in RPBE. Perhaps lower in optB88-vdW. The precursor's carbon has no sink in the model's main runs, so any that stays shuts the face, and limits the growth by assumption. A lack of deposition by the precursor alone, or a window's upper end, is therefore no sign that it's stable. In the other limit, if its carbon can also become graphite with no barrier, which may be too easy, the precursor alone still stops up to 650 °C in rev-vdW-DF2. Other residues, or fragments that don't reach bare C, can still shut the face, so that is no sign of stability either.", "rev-vdW-DF2": 348.0}, {"member": "Ru(tmm)(CO)3", "note": "Perhaps lower in rev-vdW-DF2, r²SCAN+rVV10, optB88-vdW and RPBE. The precursor's carbon has no sink in the model's main runs, so any that stays shuts the face, and limits the growth by assumption. A lack of deposition by the precursor alone, or a window's upper end, is therefore no sign that it's stable. In the other limit, if its carbon can also become graphite with no barrier, which may be too easy, the precursor alone first goes on depositing at 300 °C in rev-vdW-DF2. Only bare C atoms and chains become graphite, so any other fragments can jam the face, and delay that by over 100 K."}, {"member": "Ru3(CO)12", "note": "None up to 923 K in RPBE. The precursor's carbon has no sink in the model's main runs, so any that stays shuts the face, and limits the growth by assumption. A lack of deposition by the precursor alone, or a window's upper end, is therefore no sign that it's stable. In the other limit, if its carbon can also become graphite with no barrier, which may be too easy, the precursor alone first goes on depositing at 100 °C in rev-vdW-DF2. Only bare C atoms and chains become graphite, so any other fragments can jam the face, and delay that by over 100 K.", "rev-vdW-DF2": 848.0, "r²SCAN+rVV10": 898.0, "optB88-vdW": 848.0}, {"member": "RuCp2", "note": "None up to 923 K in RPBE. Perhaps lower in rev-vdW-DF2, r²SCAN+rVV10 and optB88-vdW. The precursor's carbon has no sink in the model's main runs, so any that stays shuts the face, and limits the growth by assumption. A lack of deposition by the precursor alone, or a window's upper end, is therefore no sign that it's stable. In the other limit, if its carbon can also become graphite with no barrier, which may be too easy, the precursor alone first goes on depositing at 375 °C in rev-vdW-DF2. Only bare C atoms and chains become graphite, so any other fragments can jam the face, and delay that by over 100 K."}, {"member": "[RuCl2(CO)3]2", "note": "None up to 923 K in rev-vdW-DF2, r²SCAN+rVV10, optB88-vdW and RPBE. The precursor's carbon has no sink in the model's main runs, so any that stays shuts the face, and limits the growth by assumption. A lack of deposition by the precursor alone, or a window's upper end, is therefore no sign that it's stable. In the other limit, if its carbon can also become graphite with no barrier, which may be too easy, the precursor alone first goes on depositing at 300 °C in rev-vdW-DF2. Only bare C atoms and chains become graphite, so any other fragments can jam the face, and delay that by over 100 K. RuCl3 (which is assumed to be as volatile as RuI3) leaves as fast as its vapour pressure in the model allows at 425 to 475 °C in rev-vdW-DF2; 375 to 550 °C in r²SCAN+rVV10; 425 to 525 °C in optB88-vdW. That rate is an upper bound, and the pressure can be several powers of ten off, so any etching, onset or end of growth there is unsure."}]}, {"quantity": "the lowest temperature at which the precursor by itself goes on depositing if its carbon can also become graphite with no barrier, in K", "methods_and_checks": ["Our own mean-field simulations of thermal ALD on one face of the film, every 25 °C from 50 to 650 °C, with rate constants from plane-wave DFT: rev-vdW-DF2's structures and vibrations, and each functional's single points. Doses are 10 Pa of the precursor for 2 s and 100 Pa of each co-reactant for 10 s. optB88-vdW is close kin to rev-vdW-DF2, and RPBE has no dispersion, which can give a molecule a false barrier to landing. The model has only the film's own surface and buries free carbon only where a quantity says so, so it can miss the decomposition that ends a real window. It assumes that by-products never return, so that an uphill cycle can run, that a dose of Si or B limits itself, and that just one layer of a compound film can react in a cycle, and mixes freely. It also assumes that H and a co-reactant's own species don't crowd the precursor's, though in DFT's layers they do. Many windows rest on that, so a note gives rev-vdW-DF2's value with shared crowding where it differs. Each cycle has its own list of steps, whose choice can change a carbon-bearing precursor's growth hundreds of times, and decide whether there is any. A full layer can jam, since a step's products need their whole size in it, which can give a false lack of growth. Growth counts as the film's where it's near its composition, the precursor doesn't go on depositing with its residues, and no one foreign solid stays favoured, with over one atom a nm² of its foreign elements on the face, through all the doses (in unlimited growth, the precursor's) of the last cycle, or of most of the last ones where they swing. One usually is after some dose, so a real film may be impure. Growth doesn't count as self-limited where a longer dose of the precursor, or of a co-reactant with Al or Zn, was found to raise the deposit steeply, to several layers. All four functionals put every checked deposition from a halide, a carbonyl or RuO4 too far uphill, by about half of its enthalpy's mean size, so a lack of growth, or etching, may be false even where they agree. This model missed our pass mark against published processes (70% of each outcome right, and temperatures within 50 K, better than guessing their median and 75% in order). So did an earlier version, whose cases guided its changes. It ran at its own doses, on flat faces, and is fitted to no case, but wasn't built blind to any. Growth counted, self-limited or not, at any temperature that the paper tried, unless one foreign solid stayed favoured. The figures are rev-vdW-DF2's. Its new cases are too few for a pass. Of 6 processes that grew the metal, it grew it in 3, but all of those are just old cases with one more dose. In 6 that grew an oxide or a nitride, it grew no metal, but nothing else either. For 7 precursors, its temperatures of decomposition were a mean 219 K from the published ones (42% of the absolute temperature; +162 K with its sign), or 120 K (23%; +40 K) if their carbon can become graphite, against 85 K for guessing their median. Many of the published ones are only upper bounds, and one is disputed. On the old cases, which are no test of the changes, it grew the metal in 19 of the 24 that did (RPBE in 4, and rev-vdW-DF2 in 2 if every adsorbate crowds every other), and wrongly in 3 of the 11 that didn't. It was off by 78 K (16%; +58 K) in 18 lowest reported temperatures of growth, against 47 K for guessing, and by 267 K (50%; +255 K) in 8 of decomposition, or 126 K (24%; +37 K) with graphite, against 86 K. Temperatures outside 50 to 650 °C count as those ends, and without graphite 9 of the 15 precursors didn't decompose below 650 °C. Most of the processes that grew the metal burn the ligands of Ru, Rh or Ir, and none confirms the model's growth from a chloride, or of a silicide or an aluminide. The model also missed our pass mark on published processes for Co, Cu, Ni, Pt, W and four nitrides, with no silicide or aluminide among them. They were listed beforehand, but the model was then changed after runs on closely related cycles, and a few weren't calculated. In rev-vdW-DF2 it grew the metal in 13 of 15 that did (7 if every adsorbate crowds every other, and 4 in RPBE), though two of those were only a Cu precursor's own decomposition. The count stayed at 13 until more of nitrogen's steps were added, which made it 14, but that came after these results had been seen, so the gain is no test. It grew the metal in just 2 of 12 more that had been set aside as poorer tests. It grew a conducting nitride in 2 of 10 that did, and only from 450 °C. Of 28 that gave an oxide, another nitride or nothing, it wrongly grew the conductor in 11 (4 with that crowding), and nothing in 14. With O₂ or O₃ as the only co-reactant, all 12 processes of Co, Cu, Ni and W really gave oxides, but it gave the metal in 7. It was off by a mean 122 K (23% of the absolute temperature; +89 K with its sign) in 11 lowest reported temperatures of growth, most of all on the nitrides, against 79 K for guessing their median. In 11 temperatures of decomposition, many only bounds and none on Cu or Ni, it was off by 264 K (51%; +264 K), or 135 K (26%; +84 K) with graphite, against 66 K. Those figures count as 650 °C the 2 that didn't grow below that, and the 7 that didn't decompose (1 with graphite)."], "members": [{"member": "Ru(C2H5)Cp(CO)2", "note": "With shared crowding, 623 K. The precursor's carbon has no sink in the model's main runs, so any that stays shuts the face, and limits the growth by assumption. A lack of deposition by the precursor alone, or a window's upper end, is therefore no sign that it's stable. In the other limit, if its carbon can also become graphite with no barrier, which may be too easy, the precursor alone first goes on depositing at 375 °C in rev-vdW-DF2. Only bare C atoms and chains become graphite, so any other fragments can jam the face, and delay that by over 100 K.", "rev-vdW-DF2": 648.0, "r²SCAN+rVV10": 673.0, "optB88-vdW": 623.0, "RPBE": 573.0}, {"member": "Ru(C6H6)(chd)", "note": "No temperature can be given in RPBE. Perhaps lower in rev-vdW-DF2, r²SCAN+rVV10 and optB88-vdW. Its outcome depends on steps whose tops weren't found. The precursor's carbon has no sink in the model's main runs, so any that stays shuts the face, and limits the growth by assumption. A lack of deposition by the precursor alone, or a window's upper end, is therefore no sign that it's stable. In the other limit, if its carbon can also become graphite with no barrier, which may be too easy, the precursor alone first goes on depositing at 50 °C in rev-vdW-DF2. Only bare C atoms and chains become graphite, so any other fragments can jam the face, and delay that by over 100 K."}, {"member": "Ru(C6H6)(tmm)", "note": "No temperature can be given in RPBE. The precursor's carbon has no sink in the model's main runs, so any that stays shuts the face, and limits the growth by assumption. A lack of deposition by the precursor alone, or a window's upper end, is therefore no sign that it's stable. In the other limit, if its carbon can also become graphite with no barrier, which may be too easy, the precursor alone first goes on depositing at 275 °C in rev-vdW-DF2. Only bare C atoms and chains become graphite, so any other fragments can jam the face, and delay that by over 100 K.", "rev-vdW-DF2": 548.0, "r²SCAN+rVV10": 523.0, "optB88-vdW": 548.0}, {"member": "Ru(CH2CHCH2)2(cod)", "note": "No temperature can be given in RPBE. The precursor's carbon has no sink in the model's main runs, so any that stays shuts the face, and limits the growth by assumption. A lack of deposition by the precursor alone, or a window's upper end, is therefore no sign that it's stable. In the other limit, if its carbon can also become graphite with no barrier, which may be too easy, the precursor alone first goes on depositing at 350 °C in rev-vdW-DF2. Only bare C atoms and chains become graphite, so any other fragments can jam the face, and delay that by over 100 K.", "rev-vdW-DF2": 623.0, "r²SCAN+rVV10": 648.0, "optB88-vdW": 598.0}, {"member": "Ru(CH2CHCHCH2)(CO)3", "note": "As the precursor lands, a ligand already lets go of much of its hold on the metal, so its binding includes that, and its first barriers aren't those of the whole molecule. Whether a search finds such a form is partly chance, and can make similar precursors' binding differ by over 2 eV. The precursor's carbon has no sink in the model's main runs, so any that stays shuts the face, and limits the growth by assumption. A lack of deposition by the precursor alone, or a window's upper end, is therefore no sign that it's stable. In the other limit, if its carbon can also become graphite with no barrier, which may be too easy, the precursor alone first goes on depositing at 250 °C in rev-vdW-DF2. Only bare C atoms and chains become graphite, so any other fragments can jam the face, and delay that by over 100 K.", "rev-vdW-DF2": 523.0, "r²SCAN+rVV10": 523.0, "optB88-vdW": 523.0}, {"member": "Ru(CH2CHCHCH2)(PhEt)", "note": "As the precursor lands, a ligand already lets go of much of its hold on the metal, so its binding includes that, and its first barriers aren't those of the whole molecule. Whether a search finds such a form is partly chance, and can make similar precursors' binding differ by over 2 eV. The precursor's carbon has no sink in the model's main runs, so any that stays shuts the face, and limits the growth by assumption. A lack of deposition by the precursor alone, or a window's upper end, is therefore no sign that it's stable. Only bare C atoms and chains become graphite, so any other fragments can jam the face, and delay that by over 100 K.", "rev-vdW-DF2": 473.0, "r²SCAN+rVV10": 498.0, "optB88-vdW": 523.0}, {"member": "Ru(CH3)Cp(CO)2", "note": "With shared crowding, 648 K. The precursor's carbon has no sink in the model's main runs, so any that stays shuts the face, and limits the growth by assumption. A lack of deposition by the precursor alone, or a window's upper end, is therefore no sign that it's stable. In the other limit, if its carbon can also become graphite with no barrier, which may be too easy, the precursor alone first goes on depositing at 400 °C in rev-vdW-DF2. Only bare C atoms and chains become graphite, so any other fragments can jam the face, and delay that by over 100 K.", "rev-vdW-DF2": 673.0, "r²SCAN+rVV10": 723.0, "optB88-vdW": 673.0, "RPBE": 573.0}, {"member": "Ru(CO)5", "note": "Perhaps lower in optB88-vdW and RPBE. The precursor's carbon has no sink in the model's main runs, so any that stays shuts the face, and limits the growth by assumption. A lack of deposition by the precursor alone, or a window's upper end, is therefore no sign that it's stable. In the other limit, if its carbon can also become graphite with no barrier, which may be too easy, the precursor alone first goes on depositing at 75 °C in rev-vdW-DF2. Only bare C atoms and chains become graphite, so any other fragments can jam the face, and delay that by over 100 K.", "rev-vdW-DF2": 348.0, "r²SCAN+rVV10": 398.0}, {"member": "Ru(EtCp)(dmpd)", "note": "No temperature can be given in RPBE. The precursor's carbon has no sink in the model's main runs, so any that stays shuts the face, and limits the growth by assumption. A lack of deposition by the precursor alone, or a window's upper end, is therefore no sign that it's stable. In the other limit, if its carbon can also become graphite with no barrier, which may be too easy, the precursor alone first goes on depositing at 250 °C in rev-vdW-DF2. Only bare C atoms and chains become graphite, so any other fragments can jam the face, and delay that by over 100 K.", "rev-vdW-DF2": 523.0, "r²SCAN+rVV10": 548.0, "optB88-vdW": 523.0}, {"member": "Ru(EtCp)2", "note": "No temperature can be given in RPBE. With shared crowding, 548 K. The precursor's carbon has no sink in the model's main runs, so any that stays shuts the face, and limits the growth by assumption. A lack of deposition by the precursor alone, or a window's upper end, is therefore no sign that it's stable. In the other limit, if its carbon can also become graphite with no barrier, which may be too easy, the precursor alone first goes on depositing at 250 °C in rev-vdW-DF2. Only bare C atoms and chains become graphite, so any other fragments can jam the face, and delay that by over 100 K.", "rev-vdW-DF2": 523.0, "r²SCAN+rVV10": 523.0, "optB88-vdW": 523.0}, {"member": "Ru(Me-amd)2(CO)2", "note": "No temperature can be given in RPBE. As the precursor lands, a ligand already lets go of much of its hold on the metal, so its binding includes that, and its first barriers aren't those of the whole molecule. Whether a search finds such a form is partly chance, and can make similar precursors' binding differ by over 2 eV. The precursor's carbon has no sink in the model's main runs, so any that stays shuts the face, and limits the growth by assumption. A lack of deposition by the precursor alone, or a window's upper end, is therefore no sign that it's stable. Only bare C atoms and chains become graphite, so any other fragments can jam the face, and delay that by over 100 K.", "r²SCAN+rVV10": 473.0}, {"member": "Ru(MeCp)2", "note": "No temperature can be given in RPBE. The precursor's carbon has no sink in the model's main runs, so any that stays shuts the face, and limits the growth by assumption. A lack of deposition by the precursor alone, or a window's upper end, is therefore no sign that it's stable. In the other limit, if its carbon can also become graphite with no barrier, which may be too easy, the precursor alone first goes on depositing at 375 °C in rev-vdW-DF2. Only bare C atoms and chains become graphite, so any other fragments can jam the face, and delay that by over 100 K.", "rev-vdW-DF2": 648.0, "r²SCAN+rVV10": 698.0, "optB88-vdW": 648.0}, {"member": "Ru(PhEt)(chd)", "note": "No temperature can be given in RPBE. With shared crowding, 523 K. The precursor's carbon has no sink in the model's main runs, so any that stays shuts the face, and limits the growth by assumption. A lack of deposition by the precursor alone, or a window's upper end, is therefore no sign that it's stable. In the other limit, if its carbon can also become graphite with no barrier, which may be too easy, the precursor alone first goes on depositing at 225 °C in rev-vdW-DF2. Only bare C atoms and chains become graphite, so any other fragments can jam the face, and delay that by over 100 K.", "rev-vdW-DF2": 498.0, "r²SCAN+rVV10": 548.0, "optB88-vdW": 498.0}, {"member": "Ru(acac)2(CO)2", "note": "No temperature can be given in RPBE. The precursor's carbon has no sink in the model's main runs, so any that stays shuts the face, and limits the growth by assumption. A lack of deposition by the precursor alone, or a window's upper end, is therefore no sign that it's stable. Only bare C atoms and chains become graphite, so any other fragments can jam the face, and delay that by over 100 K.", "r²SCAN+rVV10": 473.0, "optB88-vdW": 423.0}, {"member": "Ru(acac)3", "note": "No temperature can be given in RPBE. The precursor's carbon has no sink in the model's main runs, so any that stays shuts the face, and limits the growth by assumption. A lack of deposition by the precursor alone, or a window's upper end, is therefore no sign that it's stable. Only bare C atoms and chains become graphite, so any other fragments can jam the face, and delay that by over 100 K.", "r²SCAN+rVV10": 498.0}, {"member": "Ru(chd)(CO)3", "note": "The precursor's carbon has no sink in the model's main runs, so any that stays shuts the face, and limits the growth by assumption. A lack of deposition by the precursor alone, or a window's upper end, is therefore no sign that it's stable. In the other limit, if its carbon can also become graphite with no barrier, which may be too easy, the precursor alone first goes on depositing at 100 °C in rev-vdW-DF2. Only bare C atoms and chains become graphite, so any other fragments can jam the face, and delay that by over 100 K.", "optB88-vdW": 348.0}, {"member": "Ru(cod)(CO)3", "note": "The precursor's carbon has no sink in the model's main runs, so any that stays shuts the face, and limits the growth by assumption. A lack of deposition by the precursor alone, or a window's upper end, is therefore no sign that it's stable. In the other limit, if its carbon can also become graphite with no barrier, which may be too easy, the precursor alone first goes on depositing at 325 °C in rev-vdW-DF2. Only bare C atoms and chains become graphite, so any other fragments can jam the face, and delay that by over 100 K.", "rev-vdW-DF2": 598.0, "r²SCAN+rVV10": 623.0, "optB88-vdW": 673.0, "RPBE": 698.0}, {"member": "Ru(cymene)(chd)", "note": "No temperature can be given in RPBE. The precursor's carbon has no sink in the model's main runs, so any that stays shuts the face, and limits the growth by assumption. A lack of deposition by the precursor alone, or a window's upper end, is therefore no sign that it's stable. In the other limit, if its carbon can also become graphite with no barrier, which may be too easy, the precursor alone first goes on depositing at 250 °C in rev-vdW-DF2. Only bare C atoms and chains become graphite, so any other fragments can jam the face, and delay that by over 100 K.", "rev-vdW-DF2": 523.0, "r²SCAN+rVV10": 573.0, "optB88-vdW": 498.0}, {"member": "Ru(cymene)(tmm)", "note": "No temperature can be given in RPBE. The precursor's carbon has no sink in the model's main runs, so any that stays shuts the face, and limits the growth by assumption. A lack of deposition by the precursor alone, or a window's upper end, is therefore no sign that it's stable. In the other limit, if its carbon can also become graphite with no barrier, which may be too easy, the precursor alone first goes on depositing at 250 °C in rev-vdW-DF2. Only bare C atoms and chains become graphite, so any other fragments can jam the face, and delay that by over 100 K.", "rev-vdW-DF2": 523.0, "r²SCAN+rVV10": 573.0, "optB88-vdW": 523.0}, {"member": "Ru(dmbd)(CO)3", "note": "With shared crowding, 573 K. The precursor's carbon has no sink in the model's main runs, so any that stays shuts the face, and limits the growth by assumption. A lack of deposition by the precursor alone, or a window's upper end, is therefore no sign that it's stable. In the other limit, if its carbon can also become graphite with no barrier, which may be too easy, the precursor alone first goes on depositing at 275 °C in rev-vdW-DF2. Only bare C atoms and chains become graphite, so any other fragments can jam the face, and delay that by over 100 K.", "rev-vdW-DF2": 548.0, "r²SCAN+rVV10": 548.0, "optB88-vdW": 548.0, "RPBE": 473.0}, {"member": "Ru(dmpd)2", "note": "No temperature can be given in RPBE. The precursor's carbon has no sink in the model's main runs, so any that stays shuts the face, and limits the growth by assumption. A lack of deposition by the precursor alone, or a window's upper end, is therefore no sign that it's stable. Only bare C atoms and chains become graphite, so any other fragments can jam the face, and delay that by over 100 K.", "rev-vdW-DF2": 473.0, "r²SCAN+rVV10": 498.0, "optB88-vdW": 473.0}, {"member": "Ru(hfac)2(CO)2", "note": "No temperature can be given in rev-vdW-DF2, r²SCAN+rVV10, optB88-vdW and RPBE. The precursor's carbon has no sink in the model's main runs, so any that stays shuts the face, and limits the growth by assumption. A lack of deposition by the precursor alone, or a window's upper end, is therefore no sign that it's stable. In the other limit, if its carbon can also become graphite with no barrier, which may be too easy, the precursor alone still stops up to 650 °C in rev-vdW-DF2. Other residues, or fragments that don't reach bare C, can still shut the face, so that is no sign of stability either."}, {"member": "Ru(tmm)(CO)3", "note": "The precursor's carbon has no sink in the model's main runs, so any that stays shuts the face, and limits the growth by assumption. A lack of deposition by the precursor alone, or a window's upper end, is therefore no sign that it's stable. In the other limit, if its carbon can also become graphite with no barrier, which may be too easy, the precursor alone first goes on depositing at 300 °C in rev-vdW-DF2. Only bare C atoms and chains become graphite, so any other fragments can jam the face, and delay that by over 100 K.", "rev-vdW-DF2": 573.0, "r²SCAN+rVV10": 598.0, "optB88-vdW": 573.0, "RPBE": 473.0}, {"member": "Ru3(CO)12", "note": "Perhaps lower in RPBE. The precursor's carbon has no sink in the model's main runs, so any that stays shuts the face, and limits the growth by assumption. A lack of deposition by the precursor alone, or a window's upper end, is therefore no sign that it's stable. In the other limit, if its carbon can also become graphite with no barrier, which may be too easy, the precursor alone first goes on depositing at 100 °C in rev-vdW-DF2. Only bare C atoms and chains become graphite, so any other fragments can jam the face, and delay that by over 100 K.", "r²SCAN+rVV10": 398.0, "optB88-vdW": 348.0}, {"member": "RuCp2", "note": "No temperature can be given in RPBE. With shared crowding, 623 K. The precursor's carbon has no sink in the model's main runs, so any that stays shuts the face, and limits the growth by assumption. A lack of deposition by the precursor alone, or a window's upper end, is therefore no sign that it's stable. In the other limit, if its carbon can also become graphite with no barrier, which may be too easy, the precursor alone first goes on depositing at 375 °C in rev-vdW-DF2. Only bare C atoms and chains become graphite, so any other fragments can jam the face, and delay that by over 100 K.", "rev-vdW-DF2": 648.0, "r²SCAN+rVV10": 673.0, "optB88-vdW": 623.0}, {"member": "[RuCl2(CO)3]2", "note": "The precursor's carbon has no sink in the model's main runs, so any that stays shuts the face, and limits the growth by assumption. A lack of deposition by the precursor alone, or a window's upper end, is therefore no sign that it's stable. In the other limit, if its carbon can also become graphite with no barrier, which may be too easy, the precursor alone first goes on depositing at 300 °C in rev-vdW-DF2. Only bare C atoms and chains become graphite, so any other fragments can jam the face, and delay that by over 100 K. RuCl3 (which is assumed to be as volatile as RuI3) leaves as fast as its vapour pressure in the model allows at 425 to 475 °C in rev-vdW-DF2; 375 to 550 °C in r²SCAN+rVV10; 425 to 525 °C in optB88-vdW. That rate is an upper bound, and the pressure can be several powers of ten off, so any etching, onset or end of growth there is unsure.", "rev-vdW-DF2": 573.0, "r²SCAN+rVV10": 623.0, "optB88-vdW": 598.0, "RPBE": 623.0}]}, {"quantity": "the width of the film's window of self-limited growth up to 400 °C, in K (25 for each temperature in it)", "methods_and_checks": ["Our own mean-field simulations of thermal ALD on one face of the film, every 25 °C from 50 to 650 °C, with rate constants from plane-wave DFT: rev-vdW-DF2's structures and vibrations, and each functional's single points. Doses are 10 Pa of the precursor for 2 s and 100 Pa of each co-reactant for 10 s. optB88-vdW is close kin to rev-vdW-DF2, and RPBE has no dispersion, which can give a molecule a false barrier to landing. The model has only the film's own surface and buries free carbon only where a quantity says so, so it can miss the decomposition that ends a real window. It assumes that by-products never return, so that an uphill cycle can run, that a dose of Si or B limits itself, and that just one layer of a compound film can react in a cycle, and mixes freely. It also assumes that H and a co-reactant's own species don't crowd the precursor's, though in DFT's layers they do. Many windows rest on that, so a note gives rev-vdW-DF2's value with shared crowding where it differs. Each cycle has its own list of steps, whose choice can change a carbon-bearing precursor's growth hundreds of times, and decide whether there is any. A full layer can jam, since a step's products need their whole size in it, which can give a false lack of growth. Growth counts as the film's where it's near its composition, the precursor doesn't go on depositing with its residues, and no one foreign solid stays favoured, with over one atom a nm² of its foreign elements on the face, through all the doses (in unlimited growth, the precursor's) of the last cycle, or of most of the last ones where they swing. One usually is after some dose, so a real film may be impure. Growth doesn't count as self-limited where a longer dose of the precursor, or of a co-reactant with Al or Zn, was found to raise the deposit steeply, to several layers. All four functionals put every checked deposition from a halide, a carbonyl or RuO4 too far uphill, by about half of its enthalpy's mean size, so a lack of growth, or etching, may be false even where they agree. This model missed our pass mark against published processes (70% of each outcome right, and temperatures within 50 K, better than guessing their median and 75% in order). So did an earlier version, whose cases guided its changes. It ran at its own doses, on flat faces, and is fitted to no case, but wasn't built blind to any. Growth counted, self-limited or not, at any temperature that the paper tried, unless one foreign solid stayed favoured. The figures are rev-vdW-DF2's. Its new cases are too few for a pass. Of 6 processes that grew the metal, it grew it in 3, but all of those are just old cases with one more dose. In 6 that grew an oxide or a nitride, it grew no metal, but nothing else either. For 7 precursors, its temperatures of decomposition were a mean 219 K from the published ones (42% of the absolute temperature; +162 K with its sign), or 120 K (23%; +40 K) if their carbon can become graphite, against 85 K for guessing their median. Many of the published ones are only upper bounds, and one is disputed. On the old cases, which are no test of the changes, it grew the metal in 19 of the 24 that did (RPBE in 4, and rev-vdW-DF2 in 2 if every adsorbate crowds every other), and wrongly in 3 of the 11 that didn't. It was off by 78 K (16%; +58 K) in 18 lowest reported temperatures of growth, against 47 K for guessing, and by 267 K (50%; +255 K) in 8 of decomposition, or 126 K (24%; +37 K) with graphite, against 86 K. Temperatures outside 50 to 650 °C count as those ends, and without graphite 9 of the 15 precursors didn't decompose below 650 °C. Most of the processes that grew the metal burn the ligands of Ru, Rh or Ir, and none confirms the model's growth from a chloride, or of a silicide or an aluminide. The model also missed our pass mark on published processes for Co, Cu, Ni, Pt, W and four nitrides, with no silicide or aluminide among them. They were listed beforehand, but the model was then changed after runs on closely related cycles, and a few weren't calculated. In rev-vdW-DF2 it grew the metal in 13 of 15 that did (7 if every adsorbate crowds every other, and 4 in RPBE), though two of those were only a Cu precursor's own decomposition. The count stayed at 13 until more of nitrogen's steps were added, which made it 14, but that came after these results had been seen, so the gain is no test. It grew the metal in just 2 of 12 more that had been set aside as poorer tests. It grew a conducting nitride in 2 of 10 that did, and only from 450 °C. Of 28 that gave an oxide, another nitride or nothing, it wrongly grew the conductor in 11 (4 with that crowding), and nothing in 14. With O₂ or O₃ as the only co-reactant, all 12 processes of Co, Cu, Ni and W really gave oxides, but it gave the metal in 7. It was off by a mean 122 K (23% of the absolute temperature; +89 K with its sign) in 11 lowest reported temperatures of growth, most of all on the nitrides, against 79 K for guessing their median. In 11 temperatures of decomposition, many only bounds and none on Cu or Ni, it was off by 264 K (51%; +264 K), or 135 K (26%; +84 K) with graphite, against 66 K. Those figures count as 650 °C the 2 that didn't grow below that, and the 7 that didn't decompose (1 with graphite)."], "members": [{"member": "Ru(C2H5)Cp(CO)2", "note": "With shared crowding, 0 K. The precursor's own deposition leaves 150 K of rev-vdW-DF2's window if its carbon can also become graphite with no barrier. At 325 °C rev-vdW-DF2 favours solid C after Ru(C2H5)Cp(CO)2, by 0.82 eV an atom; and RuO2 after O2, by 0.66 eV an atom. The model keeps such atoms on top, for another dose to remove, so a real film may be less pure, or that solid. The precursor's carbon has no sink in the model's main runs, so any that stays shuts the face, and limits the growth by assumption. A lack of deposition by the precursor alone, or a window's upper end, is therefore no sign that it's stable. In the other limit, if its carbon can also become graphite with no barrier, which may be too easy, the precursor alone first goes on depositing at 375 °C in rev-vdW-DF2. Only bare C atoms and chains become graphite, so any other fragments can jam the face, and delay that by over 100 K. RuO2 leaves as fast as its vapour pressure in the model allows at 500 °C in RPBE. That rate is an upper bound, and the pressure can be several powers of ten off, so any etching, onset or end of growth there is unsure. Up to 400 °C the film is etched as RuO4 in only some functionals (375 to 400 °C in RPBE), so that may be their error."}, {"member": "Ru(C6H6)(chd)", "note": "With shared crowding, 0 K. The precursor's own deposition leaves 75 K of rev-vdW-DF2's window if its carbon can also become graphite with no barrier. At 300 °C rev-vdW-DF2 favours solid C after Ru(C6H6)(chd), by 0.56 eV an atom; and RuO2 after O2, by 0.68 eV an atom. The model keeps such atoms on top, for another dose to remove, so a real film may be less pure, or that solid. Its outcome depends on steps whose tops weren't found. The precursor's carbon has no sink in the model's main runs, so any that stays shuts the face, and limits the growth by assumption. A lack of deposition by the precursor alone, or a window's upper end, is therefore no sign that it's stable. In the other limit, if its carbon can also become graphite with no barrier, which may be too easy, the precursor alone first goes on depositing at 50 °C in rev-vdW-DF2. Only bare C atoms and chains become graphite, so any other fragments can jam the face, and delay that by over 100 K. RuO2 leaves as fast as its vapour pressure in the model allows at 500 °C in RPBE. That rate is an upper bound, and the pressure can be several powers of ten off, so any etching, onset or end of growth there is unsure. Growth counts as self-limited at 275 to 650 °C in r²SCAN+rVV10, though it's unlimited at a lower temperature. Only thresholds tell the two apart, so it may still rise in step with the dose. Up to 400 °C the film is etched as RuO4 in only some functionals (350 to 400 °C in RPBE), so that may be their error.", "rev-vdW-DF2": 250.0, "r²SCAN+rVV10": 150.0, "optB88-vdW": 250.0, "RPBE": 0.0}, {"member": "Ru(C6H6)(tmm)", "note": "With shared crowding, 0 K. The precursor's own deposition leaves 100 K of rev-vdW-DF2's window if its carbon can also become graphite with no barrier. At 300 °C rev-vdW-DF2 favours solid C after Ru(C6H6)(tmm), by 0.70 eV an atom; and RuO2 after O2, by 0.68 eV an atom. The model keeps such atoms on top, for another dose to remove, so a real film may be less pure, or that solid. The precursor's carbon has no sink in the model's main runs, so any that stays shuts the face, and limits the growth by assumption. A lack of deposition by the precursor alone, or a window's upper end, is therefore no sign that it's stable. In the other limit, if its carbon can also become graphite with no barrier, which may be too easy, the precursor alone first goes on depositing at 275 °C in rev-vdW-DF2. Only bare C atoms and chains become graphite, so any other fragments can jam the face, and delay that by over 100 K. RuO2 leaves as fast as its vapour pressure in the model allows at 500 °C in RPBE. That rate is an upper bound, and the pressure can be several powers of ten off, so any etching, onset or end of growth there is unsure. Up to 400 °C the film is etched as RuO4 in only some functionals (350 to 400 °C in RPBE), so that may be their error.", "rev-vdW-DF2": 250.0, "r²SCAN+rVV10": 225.0, "optB88-vdW": 250.0, "RPBE": 0.0}, {"member": "Ru(CH2CHCH2)2(cod)", "note": "With shared crowding, 0 K. The precursor's own deposition leaves 150 K of rev-vdW-DF2's window if its carbon can also become graphite with no barrier. At 300 °C rev-vdW-DF2 favours solid C after Ru(CH2CHCH2)2(cod), by 0.76 eV an atom; and RuO2 after O2, by 0.68 eV an atom. The model keeps such atoms on top, for another dose to remove, so a real film may be less pure, or that solid. The precursor's carbon has no sink in the model's main runs, so any that stays shuts the face, and limits the growth by assumption. A lack of deposition by the precursor alone, or a window's upper end, is therefore no sign that it's stable. In the other limit, if its carbon can also become graphite with no barrier, which may be too easy, the precursor alone first goes on depositing at 350 °C in rev-vdW-DF2. Only bare C atoms and chains become graphite, so any other fragments can jam the face, and delay that by over 100 K. RuO2 leaves as fast as its vapour pressure in the model allows at 500 °C in RPBE. That rate is an upper bound, and the pressure can be several powers of ten off, so any etching, onset or end of growth there is unsure. At 300 °C in optB88-vdW the cycles don't settle, but swing, and their mean is given. Such swings need the model's uniform layer, and may not be real. Up to 400 °C the film is etched as RuO4 in only some functionals (350 to 400 °C in RPBE), so that may be their error.", "rev-vdW-DF2": 225.0, "r²SCAN+rVV10": 225.0, "RPBE": 0.0}, {"member": "Ru(CH2CHCHCH2)(CO)3", "note": "With shared crowding, 0 K. The precursor's own deposition leaves 150 K of rev-vdW-DF2's window if its carbon can also become graphite with no barrier. At 250 °C rev-vdW-DF2 favours solid C after Ru(CH2CHCHCH2)(CO)3, by 0.99 eV an atom; and RuO2 after O2, by 0.72 eV an atom. The model keeps such atoms on top, for another dose to remove, so a real film may be less pure, or that solid. As the precursor lands, a ligand already lets go of much of its hold on the metal, so its binding includes that, and its first barriers aren't those of the whole molecule. Whether a search finds such a form is partly chance, and can make similar precursors' binding differ by over 2 eV. The precursor's carbon has no sink in the model's main runs, so any that stays shuts the face, and limits the growth by assumption. A lack of deposition by the precursor alone, or a window's upper end, is therefore no sign that it's stable. In the other limit, if its carbon can also become graphite with no barrier, which may be too easy, the precursor alone first goes on depositing at 250 °C in rev-vdW-DF2. Only bare C atoms and chains become graphite, so any other fragments can jam the face, and delay that by over 100 K. RuO2 leaves as fast as its vapour pressure in the model allows at 500 °C in RPBE. That rate is an upper bound, and the pressure can be several powers of ten off, so any etching, onset or end of growth there is unsure.", "rev-vdW-DF2": 325.0, "r²SCAN+rVV10": 275.0, "RPBE": 225.0}, {"member": "Ru(CH2CHCHCH2)(PhEt)", "note": "With shared crowding, 0 K. The precursor's own deposition leaves 50 K of rev-vdW-DF2's window if its carbon can also become graphite with no barrier. At 300 °C rev-vdW-DF2 favours solid C after Ru(CH2CHCHCH2)(PhEt), by 1.11 eV an atom; and RuO2 after O2, by 0.68 eV an atom. The model keeps such atoms on top, for another dose to remove, so a real film may be less pure, or that solid. As the precursor lands, a ligand already lets go of much of its hold on the metal, so its binding includes that, and its first barriers aren't those of the whole molecule. Whether a search finds such a form is partly chance, and can make similar precursors' binding differ by over 2 eV. The precursor's carbon has no sink in the model's main runs, so any that stays shuts the face, and limits the growth by assumption. A lack of deposition by the precursor alone, or a window's upper end, is therefore no sign that it's stable. Only bare C atoms and chains become graphite, so any other fragments can jam the face, and delay that by over 100 K. RuO2 leaves as fast as its vapour pressure in the model allows at 500 °C in RPBE. That rate is an upper bound, and the pressure can be several powers of ten off, so any etching, onset or end of growth there is unsure. Up to 400 °C the film is etched as RuO4 in only some functionals (375 to 400 °C in RPBE), so that may be their error.", "rev-vdW-DF2": 250.0, "r²SCAN+rVV10": 225.0, "optB88-vdW": 250.0}, {"member": "Ru(CH3)Cp(CO)2", "note": "With shared crowding, 0 K. At 325 °C rev-vdW-DF2 favours solid C after Ru(CH3)Cp(CO)2, by 0.86 eV an atom; and RuO2 after O2, by 0.66 eV an atom. The model keeps such atoms on top, for another dose to remove, so a real film may be less pure, or that solid. The precursor's carbon has no sink in the model's main runs, so any that stays shuts the face, and limits the growth by assumption. A lack of deposition by the precursor alone, or a window's upper end, is therefore no sign that it's stable. In the other limit, if its carbon can also become graphite with no barrier, which may be too easy, the precursor alone first goes on depositing at 400 °C in rev-vdW-DF2. Only bare C atoms and chains become graphite, so any other fragments can jam the face, and delay that by over 100 K. RuO2 leaves as fast as its vapour pressure in the model allows at 500 °C in RPBE. That rate is an upper bound, and the pressure can be several powers of ten off, so any etching, onset or end of growth there is unsure. Up to 400 °C the film is etched as RuO4 in only some functionals (375 to 400 °C in RPBE), so that may be their error."}, {"member": "Ru(CO)5", "note": "With shared crowding, 0 K. At 75 °C rev-vdW-DF2 favours solid RuO2 after O2, by 0.86 eV an atom; and RuO2 after H2, by 0.69 eV an atom. The model keeps such atoms on top, for another dose to remove, so a real film may be less pure, or that solid. The precursor's carbon has no sink in the model's main runs, so any that stays shuts the face, and limits the growth by assumption. A lack of deposition by the precursor alone, or a window's upper end, is therefore no sign that it's stable. In the other limit, if its carbon can also become graphite with no barrier, which may be too easy, the precursor alone first goes on depositing at 75 °C in rev-vdW-DF2. Only bare C atoms and chains become graphite, so any other fragments can jam the face, and delay that by over 100 K. RuO2 leaves as fast as its vapour pressure in the model allows at 500 °C in RPBE. That rate is an upper bound, and the pressure can be several powers of ten off, so any etching, onset or end of growth there is unsure.", "RPBE": 0.0}, {"member": "Ru(EtCp)(dmpd)", "note": "With shared crowding, 0 K. The precursor's own deposition leaves 50 K of rev-vdW-DF2's window if its carbon can also become graphite with no barrier. At 300 °C rev-vdW-DF2 favours solid C after Ru(EtCp)(dmpd), by 0.68 eV an atom; and RuO2 after O2, by 0.68 eV an atom. The model keeps such atoms on top, for another dose to remove, so a real film may be less pure, or that solid. The precursor's carbon has no sink in the model's main runs, so any that stays shuts the face, and limits the growth by assumption. A lack of deposition by the precursor alone, or a window's upper end, is therefore no sign that it's stable. In the other limit, if its carbon can also become graphite with no barrier, which may be too easy, the precursor alone first goes on depositing at 250 °C in rev-vdW-DF2. Only bare C atoms and chains become graphite, so any other fragments can jam the face, and delay that by over 100 K. RuO2 leaves as fast as its vapour pressure in the model allows at 500 °C in RPBE. That rate is an upper bound, and the pressure can be several powers of ten off, so any etching, onset or end of growth there is unsure. Up to 400 °C the film is etched as RuO4 in only some functionals (350 to 400 °C in RPBE), so that may be their error.", "rev-vdW-DF2": 225.0, "RPBE": 0.0}, {"member": "Ru(EtCp)2", "note": "With shared crowding, 0 K. The precursor's own deposition leaves 75 K of rev-vdW-DF2's window if its carbon can also become graphite with no barrier. At 300 °C rev-vdW-DF2 favours solid C after Ru(EtCp)2, by 0.58 eV an atom; and RuO2 after O2, by 0.68 eV an atom. The model keeps such atoms on top, for another dose to remove, so a real film may be less pure, or that solid. The precursor's carbon has no sink in the model's main runs, so any that stays shuts the face, and limits the growth by assumption. A lack of deposition by the precursor alone, or a window's upper end, is therefore no sign that it's stable. In the other limit, if its carbon can also become graphite with no barrier, which may be too easy, the precursor alone first goes on depositing at 250 °C in rev-vdW-DF2. Only bare C atoms and chains become graphite, so any other fragments can jam the face, and delay that by over 100 K. RuO2 leaves as fast as its vapour pressure in the model allows at 500 °C in RPBE. That rate is an upper bound, and the pressure can be several powers of ten off, so any etching, onset or end of growth there is unsure. Up to 400 °C the film is etched as RuO4 in only some functionals (350 to 400 °C in RPBE), so that may be their error.", "rev-vdW-DF2": 250.0, "r²SCAN+rVV10": 225.0, "optB88-vdW": 250.0, "RPBE": 0.0}, {"member": "Ru(Me-amd)2(CO)2", "note": "With shared crowding, 125 K. The precursor's own deposition leaves 0 K of rev-vdW-DF2's window if its carbon can also become graphite with no barrier. At 300 °C rev-vdW-DF2 favours solid C after Ru(Me-amd)2(CO)2, by 1.02 eV an atom; and RuO2 after O2, by 0.68 eV an atom. The model keeps such atoms on top, for another dose to remove, so a real film may be less pure, or that solid. As the precursor lands, a ligand already lets go of much of its hold on the metal, so its binding includes that, and its first barriers aren't those of the whole molecule. Whether a search finds such a form is partly chance, and can make similar precursors' binding differ by over 2 eV. The precursor's carbon has no sink in the model's main runs, so any that stays shuts the face, and limits the growth by assumption. A lack of deposition by the precursor alone, or a window's upper end, is therefore no sign that it's stable. Only bare C atoms and chains become graphite, so any other fragments can jam the face, and delay that by over 100 K. RuO2 leaves as fast as its vapour pressure in the model allows at 500 °C in RPBE. That rate is an upper bound, and the pressure can be several powers of ten off, so any etching, onset or end of growth there is unsure. At 225 °C in r²SCAN+rVV10 the cycles don't settle, but swing, and their mean is given. Such swings need the model's uniform layer, and may not be real. Up to 400 °C the film is etched as RuO4 in only some functionals (350 to 400 °C in RPBE), so that may be their error.", "rev-vdW-DF2": 250.0, "optB88-vdW": 250.0, "RPBE": 0.0}, {"member": "Ru(MeCp)2", "note": "With shared crowding, 0 K. At 300 °C rev-vdW-DF2 favours solid C after Ru(MeCp)2, by 0.68 eV an atom; and RuO2 after O2, by 0.68 eV an atom. The model keeps such atoms on top, for another dose to remove, so a real film may be less pure, or that solid. The precursor's carbon has no sink in the model's main runs, so any that stays shuts the face, and limits the growth by assumption. A lack of deposition by the precursor alone, or a window's upper end, is therefore no sign that it's stable. In the other limit, if its carbon can also become graphite with no barrier, which may be too easy, the precursor alone first goes on depositing at 375 °C in rev-vdW-DF2. Only bare C atoms and chains become graphite, so any other fragments can jam the face, and delay that by over 100 K. RuO2 leaves as fast as its vapour pressure in the model allows at 500 °C in RPBE. That rate is an upper bound, and the pressure can be several powers of ten off, so any etching, onset or end of growth there is unsure. Up to 400 °C the film is etched as RuO4 in only some functionals (350 to 400 °C in RPBE), so that may be their error.", "rev-vdW-DF2": 225.0, "optB88-vdW": 225.0, "RPBE": 0.0}, {"member": "Ru(PF3)5", "note": "RuO2 leaves as fast as its vapour pressure in the model allows at 500 °C in RPBE. That rate is an upper bound, and the pressure can be several powers of ten off, so any etching, onset or end of growth there is unsure. Up to 400 °C the film is etched as RuO4 in only some functionals (350 to 400 °C in RPBE), so that may be their error.", "rev-vdW-DF2": 0.0, "r²SCAN+rVV10": 0.0, "optB88-vdW": 0.0, "RPBE": 0.0}, {"member": "Ru(PhEt)(chd)", "note": "With shared crowding, 0 K. The precursor's own deposition leaves 50 K of rev-vdW-DF2's window if its carbon can also become graphite with no barrier. At 300 °C rev-vdW-DF2 favours solid C after Ru(PhEt)(chd), by 1.25 eV an atom; and RuO2 after O2, by 0.68 eV an atom. The model keeps such atoms on top, for another dose to remove, so a real film may be less pure, or that solid. The precursor's carbon has no sink in the model's main runs, so any that stays shuts the face, and limits the growth by assumption. A lack of deposition by the precursor alone, or a window's upper end, is therefore no sign that it's stable. In the other limit, if its carbon can also become graphite with no barrier, which may be too easy, the precursor alone first goes on depositing at 225 °C in rev-vdW-DF2. Only bare C atoms and chains become graphite, so any other fragments can jam the face, and delay that by over 100 K. RuO2 leaves as fast as its vapour pressure in the model allows at 500 °C in RPBE. That rate is an upper bound, and the pressure can be several powers of ten off, so any etching, onset or end of growth there is unsure. Up to 400 °C the film is etched as RuO4 in only some functionals (350 to 400 °C in RPBE), so that may be their error.", "rev-vdW-DF2": 250.0, "r²SCAN+rVV10": 225.0, "optB88-vdW": 250.0, "RPBE": 0.0}, {"member": "Ru(acac)2(CO)2", "note": "With shared crowding, 100 K. The precursor's own deposition leaves 75 K of rev-vdW-DF2's window if its carbon can also become graphite with no barrier. At 250 °C rev-vdW-DF2 favours solid C after Ru(acac)2(CO)2, by 0.87 eV an atom; and RuO2 after O2, by 0.72 eV an atom. The model keeps such atoms on top, for another dose to remove, so a real film may be less pure, or that solid. The precursor's carbon has no sink in the model's main runs, so any that stays shuts the face, and limits the growth by assumption. A lack of deposition by the precursor alone, or a window's upper end, is therefore no sign that it's stable. Only bare C atoms and chains become graphite, so any other fragments can jam the face, and delay that by over 100 K. RuO2 leaves as fast as its vapour pressure in the model allows at 500 °C in RPBE. That rate is an upper bound, and the pressure can be several powers of ten off, so any etching, onset or end of growth there is unsure. Up to 400 °C the film is etched as RuO4 in only some functionals (350 to 400 °C in RPBE), so that may be their error.", "rev-vdW-DF2": 325.0, "r²SCAN+rVV10": 275.0, "optB88-vdW": 275.0, "RPBE": 0.0}, {"member": "Ru(acac)3", "note": "With shared crowding, 125 K. The precursor's own deposition leaves 50 K of rev-vdW-DF2's window if its carbon can also become graphite with no barrier. At 275 °C rev-vdW-DF2 favours solid C after Ru(acac)3, by 0.83 eV an atom; and RuO2 after O2, by 0.70 eV an atom. The model keeps such atoms on top, for another dose to remove, so a real film may be less pure, or that solid. The precursor's carbon has no sink in the model's main runs, so any that stays shuts the face, and limits the growth by assumption. A lack of deposition by the precursor alone, or a window's upper end, is therefore no sign that it's stable. Only bare C atoms and chains become graphite, so any other fragments can jam the face, and delay that by over 100 K. RuO2 leaves as fast as its vapour pressure in the model allows at 500 °C in RPBE. That rate is an upper bound, and the pressure can be several powers of ten off, so any etching, onset or end of growth there is unsure. Up to 400 °C the film is etched as RuO4 in only some functionals (350 to 400 °C in RPBE), so that may be their error.", "rev-vdW-DF2": 275.0, "r²SCAN+rVV10": 250.0, "optB88-vdW": 250.0, "RPBE": 0.0}, {"member": "Ru(chd)(CO)3", "note": "With shared crowding, 0 K. At 100 °C rev-vdW-DF2 favours solid C after Ru(chd)(CO)3, by 0.05 eV an atom; and RuO2 after O2, by 0.84 eV an atom; and RuO2 after H2, by 0.41 eV an atom. The model keeps such atoms on top, for another dose to remove, so a real film may be less pure, or that solid. The precursor's carbon has no sink in the model's main runs, so any that stays shuts the face, and limits the growth by assumption. A lack of deposition by the precursor alone, or a window's upper end, is therefore no sign that it's stable. In the other limit, if its carbon can also become graphite with no barrier, which may be too easy, the precursor alone first goes on depositing at 100 °C in rev-vdW-DF2. Only bare C atoms and chains become graphite, so any other fragments can jam the face, and delay that by over 100 K. RuO2 leaves as fast as its vapour pressure in the model allows at 500 °C in RPBE. That rate is an upper bound, and the pressure can be several powers of ten off, so any etching, onset or end of growth there is unsure.", "RPBE": 0.0}, {"member": "Ru(cod)(CO)3", "note": "With shared crowding, 0 K. The precursor's own deposition leaves 25 K of rev-vdW-DF2's window if its carbon can also become graphite with no barrier. At 350 °C rev-vdW-DF2 favours solid C after Ru(cod)(CO)3, by 0.88 eV an atom; and RuO2 after O2, by 0.64 eV an atom. The model keeps such atoms on top, for another dose to remove, so a real film may be less pure, or that solid. The precursor's carbon has no sink in the model's main runs, so any that stays shuts the face, and limits the growth by assumption. A lack of deposition by the precursor alone, or a window's upper end, is therefore no sign that it's stable. In the other limit, if its carbon can also become graphite with no barrier, which may be too easy, the precursor alone first goes on depositing at 325 °C in rev-vdW-DF2. Only bare C atoms and chains become graphite, so any other fragments can jam the face, and delay that by over 100 K. RuO2 leaves as fast as its vapour pressure in the model allows at 500 °C in RPBE. That rate is an upper bound, and the pressure can be several powers of ten off, so any etching, onset or end of growth there is unsure. At 300 °C in rev-vdW-DF2; 325 to 375 °C in optB88-vdW; 350 to 400 °C in RPBE the cycles don't settle, but swing, and their mean is given. Such swings need the model's uniform layer, and may not be real. Up to 400 °C the film is etched as RuO4 in only some functionals (375 °C in RPBE), so that may be their error.", "rev-vdW-DF2": 125.0, "r²SCAN+rVV10": 100.0, "RPBE": 0.0}, {"member": "Ru(cymene)(chd)", "note": "With shared crowding, 0 K. The precursor's own deposition leaves 75 K of rev-vdW-DF2's window if its carbon can also become graphite with no barrier. At 300 °C rev-vdW-DF2 favours solid C after Ru(cymene)(chd), by 0.74 eV an atom; and RuO2 after O2, by 0.68 eV an atom. The model keeps such atoms on top, for another dose to remove, so a real film may be less pure, or that solid. The precursor's carbon has no sink in the model's main runs, so any that stays shuts the face, and limits the growth by assumption. A lack of deposition by the precursor alone, or a window's upper end, is therefore no sign that it's stable. In the other limit, if its carbon can also become graphite with no barrier, which may be too easy, the precursor alone first goes on depositing at 250 °C in rev-vdW-DF2. Only bare C atoms and chains become graphite, so any other fragments can jam the face, and delay that by over 100 K. RuO2 leaves as fast as its vapour pressure in the model allows at 500 °C in RPBE. That rate is an upper bound, and the pressure can be several powers of ten off, so any etching, onset or end of growth there is unsure. Up to 400 °C the film is etched as RuO4 in only some functionals (350 to 400 °C in RPBE), so that may be their error.", "rev-vdW-DF2": 250.0, "r²SCAN+rVV10": 225.0, "optB88-vdW": 250.0, "RPBE": 0.0}, {"member": "Ru(cymene)(tmm)", "note": "With shared crowding, 0 K. The precursor's own deposition leaves 75 K of rev-vdW-DF2's window if its carbon can also become graphite with no barrier. At 300 °C rev-vdW-DF2 favours solid C after Ru(cymene)(tmm), by 0.82 eV an atom; and RuO2 after O2, by 0.68 eV an atom. The model keeps such atoms on top, for another dose to remove, so a real film may be less pure, or that solid. The precursor's carbon has no sink in the model's main runs, so any that stays shuts the face, and limits the growth by assumption. A lack of deposition by the precursor alone, or a window's upper end, is therefore no sign that it's stable. In the other limit, if its carbon can also become graphite with no barrier, which may be too easy, the precursor alone first goes on depositing at 250 °C in rev-vdW-DF2. Only bare C atoms and chains become graphite, so any other fragments can jam the face, and delay that by over 100 K. RuO2 leaves as fast as its vapour pressure in the model allows at 500 °C in RPBE. That rate is an upper bound, and the pressure can be several powers of ten off, so any etching, onset or end of growth there is unsure. Up to 400 °C the film is etched as RuO4 in only some functionals (350 to 400 °C in RPBE), so that may be their error.", "rev-vdW-DF2": 250.0, "r²SCAN+rVV10": 225.0, "optB88-vdW": 225.0, "RPBE": 0.0}, {"member": "Ru(dmbd)(CO)3", "note": "With shared crowding, 0 K. The precursor's own deposition leaves 100 K of rev-vdW-DF2's window if its carbon can also become graphite with no barrier. At 300 °C rev-vdW-DF2 favours solid C after Ru(dmbd)(CO)3, by 0.78 eV an atom; and RuO2 after O2, by 0.68 eV an atom. The model keeps such atoms on top, for another dose to remove, so a real film may be less pure, or that solid. The precursor's carbon has no sink in the model's main runs, so any that stays shuts the face, and limits the growth by assumption. A lack of deposition by the precursor alone, or a window's upper end, is therefore no sign that it's stable. In the other limit, if its carbon can also become graphite with no barrier, which may be too easy, the precursor alone first goes on depositing at 275 °C in rev-vdW-DF2. Only bare C atoms and chains become graphite, so any other fragments can jam the face, and delay that by over 100 K. RuO2 leaves as fast as its vapour pressure in the model allows at 500 °C in RPBE. That rate is an upper bound, and the pressure can be several powers of ten off, so any etching, onset or end of growth there is unsure.", "rev-vdW-DF2": 250.0, "r²SCAN+rVV10": 225.0, "optB88-vdW": 225.0, "RPBE": 250.0}, {"member": "Ru(dmpd)2", "note": "With shared crowding, 0 K. The precursor's own deposition leaves 0 K of rev-vdW-DF2's window if its carbon can also become graphite with no barrier. At 325 °C rev-vdW-DF2 favours solid C after Ru(dmpd)2, by 1.11 eV an atom; and RuO2 after O2, by 0.66 eV an atom. The model keeps such atoms on top, for another dose to remove, so a real film may be less pure, or that solid. The precursor's carbon has no sink in the model's main runs, so any that stays shuts the face, and limits the growth by assumption. A lack of deposition by the precursor alone, or a window's upper end, is therefore no sign that it's stable. Only bare C atoms and chains become graphite, so any other fragments can jam the face, and delay that by over 100 K. RuO2 leaves as fast as its vapour pressure in the model allows at 500 °C in RPBE. That rate is an upper bound, and the pressure can be several powers of ten off, so any etching, onset or end of growth there is unsure. Up to 400 °C the film is etched as RuO4 in only some functionals (350 to 400 °C in RPBE), so that may be their error.", "RPBE": 0.0}, {"member": "Ru(hfac)2(CO)2", "note": "With shared crowding, 50 K. At 250 °C rev-vdW-DF2 favours solid C after Ru(hfac)2(CO)2, by 0.33 eV an atom; and RuO2 after O2, by 0.72 eV an atom. The model keeps such atoms on top, for another dose to remove, so a real film may be less pure, or that solid. The precursor's carbon has no sink in the model's main runs, so any that stays shuts the face, and limits the growth by assumption. A lack of deposition by the precursor alone, or a window's upper end, is therefore no sign that it's stable. In the other limit, if its carbon can also become graphite with no barrier, which may be too easy, the precursor alone still stops up to 650 °C in rev-vdW-DF2. Other residues, or fragments that don't reach bare C, can still shut the face, so that is no sign of stability either. RuO2 leaves as fast as its vapour pressure in the model allows at 500 °C in RPBE. That rate is an upper bound, and the pressure can be several powers of ten off, so any etching, onset or end of growth there is unsure. Up to 400 °C the film is etched as RuO4 in only some functionals (350 to 400 °C in RPBE), so that may be their error.", "rev-vdW-DF2": 325.0, "r²SCAN+rVV10": 300.0, "optB88-vdW": 325.0, "RPBE": 0.0}, {"member": "Ru(tmm)(CO)3", "note": "With shared crowding, 50 K. At 250 °C rev-vdW-DF2 favours solid C after Ru(tmm)(CO)3, by 1.01 eV an atom; and RuO2 after O2, by 0.72 eV an atom. The model keeps such atoms on top, for another dose to remove, so a real film may be less pure, or that solid. The precursor's carbon has no sink in the model's main runs, so any that stays shuts the face, and limits the growth by assumption. A lack of deposition by the precursor alone, or a window's upper end, is therefore no sign that it's stable. In the other limit, if its carbon can also become graphite with no barrier, which may be too easy, the precursor alone first goes on depositing at 300 °C in rev-vdW-DF2. Only bare C atoms and chains become graphite, so any other fragments can jam the face, and delay that by over 100 K. RuO2 leaves as fast as its vapour pressure in the model allows at 500 °C in RPBE. That rate is an upper bound, and the pressure can be several powers of ten off, so any etching, onset or end of growth there is unsure.", "rev-vdW-DF2": 300.0, "r²SCAN+rVV10": 275.0, "optB88-vdW": 275.0, "RPBE": 250.0}, {"member": "Ru3(CO)12", "note": "With shared crowding, 0 K. At 75 °C rev-vdW-DF2 favours solid RuO2 after O2, by 0.86 eV an atom; and RuO2 after H2, by 0.69 eV an atom. The model keeps such atoms on top, for another dose to remove, so a real film may be less pure, or that solid. The precursor's carbon has no sink in the model's main runs, so any that stays shuts the face, and limits the growth by assumption. A lack of deposition by the precursor alone, or a window's upper end, is therefore no sign that it's stable. In the other limit, if its carbon can also become graphite with no barrier, which may be too easy, the precursor alone first goes on depositing at 100 °C in rev-vdW-DF2. Only bare C atoms and chains become graphite, so any other fragments can jam the face, and delay that by over 100 K. RuO2 leaves as fast as its vapour pressure in the model allows at 500 °C in RPBE. That rate is an upper bound, and the pressure can be several powers of ten off, so any etching, onset or end of growth there is unsure.", "RPBE": 0.0}, {"member": "RuCl4", "note": "With shared crowding, 0 K. The model keeps such atoms on top, for another dose to remove, so a real film may be less pure, or that solid. RuCl3 (which is assumed to be as volatile as RuI3) or RuO2 leaves as fast as its vapour pressure in the model allows at 400 to 575 °C in rev-vdW-DF2; 350 to 600 °C in r²SCAN+rVV10; 425 to 625 °C in optB88-vdW; 500 °C in RPBE. That rate is an upper bound, and the pressure can be several powers of ten off, so any etching, onset or end of growth there is unsure. Each functional takes free RuCl4 at its own lowest spin, with 0 unpaired electrons in rev-vdW-DF2, but 4 in r²SCAN+rVV10. On the face they all began from rev-vdW-DF2's spin, so one that favours another may bind it too weakly, by up to several tenths of an eV. Up to 400 °C the film is etched as RuO4 in only some functionals (400 °C in RPBE), so that may be their error.", "rev-vdW-DF2": 75.0, "r²SCAN+rVV10": 100.0}, {"member": "RuCp2", "note": "With shared crowding, 0 K. The precursor's own deposition leaves 150 K of rev-vdW-DF2's window if its carbon can also become graphite with no barrier. At 325 °C rev-vdW-DF2 favours solid C after RuCp2, by 0.77 eV an atom; and RuO2 after O2, by 0.66 eV an atom. The model keeps such atoms on top, for another dose to remove, so a real film may be less pure, or that solid. The precursor's carbon has no sink in the model's main runs, so any that stays shuts the face, and limits the growth by assumption. A lack of deposition by the precursor alone, or a window's upper end, is therefore no sign that it's stable. In the other limit, if its carbon can also become graphite with no barrier, which may be too easy, the precursor alone first goes on depositing at 375 °C in rev-vdW-DF2. Only bare C atoms and chains become graphite, so any other fragments can jam the face, and delay that by over 100 K. RuO2 leaves as fast as its vapour pressure in the model allows at 500 °C in RPBE. That rate is an upper bound, and the pressure can be several powers of ten off, so any etching, onset or end of growth there is unsure. Up to 400 °C the film is etched as RuO4 in only some functionals (350 to 400 °C in RPBE), so that may be their error.", "RPBE": 0.0}, {"member": "RuH2(PF3)4", "note": "RuO2 leaves as fast as its vapour pressure in the model allows at 500 °C in RPBE. That rate is an upper bound, and the pressure can be several powers of ten off, so any etching, onset or end of growth there is unsure. Up to 400 °C the film is etched as RuO4 in only some functionals (350 to 400 °C in RPBE), so that may be their error.", "rev-vdW-DF2": 0.0, "r²SCAN+rVV10": 0.0, "optB88-vdW": 0.0, "RPBE": 0.0}, {"member": "[RuCl2(CO)3]2", "note": "With shared crowding, 0 K. At 250 °C rev-vdW-DF2 favours solid RuO2 after O2, by 0.72 eV an atom. The model keeps such atoms on top, for another dose to remove, so a real film may be less pure, or that solid. The precursor's carbon has no sink in the model's main runs, so any that stays shuts the face, and limits the growth by assumption. A lack of deposition by the precursor alone, or a window's upper end, is therefore no sign that it's stable. In the other limit, if its carbon can also become graphite with no barrier, which may be too easy, the precursor alone first goes on depositing at 300 °C in rev-vdW-DF2. Only bare C atoms and chains become graphite, so any other fragments can jam the face, and delay that by over 100 K. RuCl3 (which is assumed to be as volatile as RuI3) or RuO2 leaves as fast as its vapour pressure in the model allows at 425 to 475 °C in rev-vdW-DF2; 375 to 550 °C in r²SCAN+rVV10; 425 to 525 °C in optB88-vdW; 500 °C in RPBE. That rate is an upper bound, and the pressure can be several powers of ten off, so any etching, onset or end of growth there is unsure."}]}]}